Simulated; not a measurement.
{"series": "Thermal ALD on Mo(110) with O2 and then CH3OH", "what_changes": "the metal's precursor", "about": "These values are gathered from the members' own records, and the series may have further members that aren't given here. A pair of members is compared in the methods that have both. The methods disagree on it if two put it in opposite orders, each by more than any stated margin, and it's otherwise too close to tell if one is within that margin. Signs are counted likewise. A percentage is null where the mean size is within the margin. Agreement between methods doesn't show that they're right.", "quantities": [{"quantity": "the lowest temperature at which the film grows, limited or not, in K", "methods_and_checks": ["Our own mean-field simulations of thermal ALD on one face of the film, every 25 °C from 50 to 650 °C, with rate constants from plane-wave DFT: rev-vdW-DF2's structures and vibrations, and each functional's single points. The model has only the film's own surface and buries free carbon only where a quantity says so, so it can miss the decomposition that ends a real window. It assumes that by-products never return, so that an uphill cycle can run, that a dose of Si or B limits itself, and that just one layer of a compound film can react in a cycle, and mixes freely. It also assumes that H and a co-reactant's own species don't crowd the precursor's, though in DFT's layers they do. Many windows rest on that, so a note gives rev-vdW-DF2's value with shared crowding where it differs. Each cycle has its own list of steps, whose choice can change a carbon-bearing precursor's growth hundreds of times, and decide whether there is any. A full layer can jam, since a step's products need their whole size in it, which can give a false lack of growth. Growth can be very sensitive to those sizes: making one residue 7% smaller cut one cycle's a hundredfold, and giving fragments that differ only in H their own sizes, in place of one, moved some onsets by over 200 K, in several functionals alike. Growth counts as the film's where it's near its composition, the precursor doesn't go on depositing with its residues, and no one foreign solid stays favoured, with over one atom a nm² of its foreign elements on the face, through all the doses (in unlimited growth, the precursor's) of the last cycle, or of most of the last ones where they swing. One usually is after some dose, so a real film may be impure. Growth doesn't count as self-limited where a longer dose of the precursor, or of a co-reactant with Al or Zn, was found to raise the deposit steeply, to several layers. All four functionals put every checked deposition from a halide, a carbonyl or RuO4 too far uphill, by about half of its enthalpy's mean size, so a lack of growth, or etching, may be false even where they agree. This model missed our pass mark against published processes (70% of each outcome right, and temperatures within 50 K, better than guessing their median and 75% in order). So did an earlier version, whose cases guided its changes. It ran at its own doses, on flat faces, and is fitted to no case, but wasn't built blind to any. Growth counted, self-limited or not, at any temperature that the paper tried, unless one foreign solid stayed favoured. The figures are rev-vdW-DF2's. Its new cases are too few for a pass. Of 6 processes that grew the metal, it grew it in 3, but all of those are just old cases with one more dose. In 6 that grew an oxide or a nitride, it grew no metal, but nothing else either. For 7 precursors, its temperatures of decomposition were a mean 219 K from the published ones (42% of the absolute temperature; +162 K with its sign), or 120 K (23%; +40 K) if their carbon can become graphite, against 85 K for guessing their median. Many of the published ones are only upper bounds, and one is disputed. On the old cases, which are no test of the changes, it grew the metal in 19 of the 24 that did (RPBE in 4, and rev-vdW-DF2 in 2 if every adsorbate crowds every other), and wrongly in 3 of the 11 that didn't. It was off by 78 K (16%; +58 K) in 18 lowest reported temperatures of growth, against 47 K for guessing, and by 267 K (50%; +255 K) in 8 of decomposition, or 126 K (24%; +37 K) with graphite, against 86 K. Temperatures outside 50 to 650 °C count as those ends, and without graphite 9 of the 15 precursors didn't decompose below 650 °C. Most of the processes that grew the metal burn the ligands of Ru, Rh or Ir, and none confirms the model's growth from a chloride, or of a silicide or an aluminide. The model also missed our pass mark on published processes for Co, Cu, Ni, Pt, W and four nitrides, with no silicide or aluminide among them. They were listed beforehand, but the model was then changed after runs on closely related cycles, and a few weren't calculated. In rev-vdW-DF2 it grew the metal in 13 of 15 that did (7 if every adsorbate crowds every other, and 4 in RPBE), though two of those were only a Cu precursor's own decomposition. The count stayed at 13 until more of nitrogen's steps were added, which made it 14, but that came after these results had been seen, so the gain is no test. It grew the metal in just 2 of 12 more that had been set aside as poorer tests. It grew a conducting nitride in 2 of 10 that did, and only from 450 °C. Of 28 that gave an oxide, another nitride or nothing, it wrongly grew the conductor in 11 (4 with that crowding), and nothing in 14. With O₂ or O₃ as the only co-reactant, all 12 processes of Co, Cu, Ni and W really gave oxides, but it gave the metal in 7. It was off by a mean 122 K (23% of the absolute temperature; +89 K with its sign) in 11 lowest reported temperatures of growth, most of all on the nitrides, against 79 K for guessing their median. In 11 temperatures of decomposition, many only bounds and none on Cu or Ni, it was off by 264 K (51%; +264 K), or 135 K (26%; +84 K) with graphite, against 66 K. Those figures count as 650 °C the 2 that didn't grow below that, and the 7 that didn't decompose (1 with graphite)."], "members": [{"member": "Mo((CH3)3CN)2(N(CH3)2)2", "note": "None up to 923 K in RPBE. With shared crowding, none. At 550 °C rev-vdW-DF2 favours solid MoC after Mo((CH3)3CN)2(N(CH3)2)2, by 0.28 eV an atom; and MoO2 after O2, by 1.39 eV an atom; and MoC after CH3OH, by 0.28 eV an atom. The model keeps such atoms on top, for another dose to remove, so a real film may be less pure, or that solid. The precursor's carbon has no sink in the model's main runs, so any that stays shuts the face, and limits the growth by assumption. A lack of deposition by the precursor alone, or a window's upper end, is therefore no sign that it's stable. In the other limit, if its carbon can also become graphite with no barrier, which may be too easy, the precursor alone first goes on depositing at 550 °C in rev-vdW-DF2. Near or below the simulated amounts of CN* and O*, DFT's layers rebuild the face or react, so their saturation is unsure, and a real face may go on reacting.", "rev-vdW-DF2": 823.0, "r²SCAN+rVV10": 873.0, "optB88-vdW": 823.0}, {"member": "Mo((CH3)3CN)2Cl2", "note": "None up to 923 K in rev-vdW-DF2, r²SCAN+rVV10, optB88-vdW and RPBE. The precursor's carbon has no sink in the model's main runs, so any that stays shuts the face, and limits the growth by assumption. A lack of deposition by the precursor alone, or a window's upper end, is therefore no sign that it's stable. In the other limit, if its carbon can also become graphite with no barrier, which may be too easy, the precursor alone first goes on depositing at 625 °C in rev-vdW-DF2. Near or below the simulated amounts of O*, DFT's layers rebuild the face or react, so their saturation is unsure, and a real face may go on reacting."}, {"member": "Mo(C6H6)(CO)3", "note": "With shared crowding, none. The cycles already deposit from 423 K in r²SCAN+rVV10 (solid MoO2) and 448 K in optB88-vdW (solid Mo2C), and only the favouring of that solid keeps this from counting. How much of it would form wasn't calculated. The model keeps such atoms on top, for another dose to remove, so a real film may be less pure, or that solid. The precursor's carbon has no sink in the model's main runs, so any that stays shuts the face, and limits the growth by assumption. A lack of deposition by the precursor alone, or a window's upper end, is therefore no sign that it's stable. In the other limit, if its carbon can also become graphite with no barrier, which may be too easy, the precursor alone first goes on depositing at 225 °C in rev-vdW-DF2. Growth counts as self-limited at 600 to 650 °C in RPBE, though it's unlimited at a lower temperature. Only thresholds tell the two apart, so it may still rise in step with the dose. Such swings need the model's uniform layer, and may not be real. Near or below the simulated amounts of O*, DFT's layers rebuild the face or react, so their saturation is unsure, and a real face may go on reacting.", "rev-vdW-DF2": 473.0, "r²SCAN+rVV10": 523.0, "optB88-vdW": 498.0}, {"member": "Mo(C6H6)2", "note": "None up to 923 K in optB88-vdW. With shared crowding, none. The cycles already deposit from 398 K in rev-vdW-DF2 (solid MoC), 473 K in r²SCAN+rVV10 (solid C) and 398 K in optB88-vdW (solid MoC), and only the favouring of that solid keeps this from counting. How much of it would form wasn't calculated. At 375 °C rev-vdW-DF2 favours solid C after Mo(C6H6)2, by 0.42 eV an atom; and MoO2 after O2, by 1.53 eV an atom; and MoC after CH3OH, by 0.34 eV an atom. The model keeps such atoms on top, for another dose to remove, so a real film may be less pure, or that solid. That run has only the shared steps, and may crowd the precursor's own O, N or Si differently, so either result may be false. The precursor's carbon has no sink in the model's main runs, so any that stays shuts the face, and limits the growth by assumption. A lack of deposition by the precursor alone, or a window's upper end, is therefore no sign that it's stable. In the other limit, if its carbon can also become graphite with no barrier, which may be too easy, the precursor alone first goes on depositing at 150 °C in rev-vdW-DF2. Only thresholds tell the two apart, so it may still rise in step with the dose. Near or below the simulated amounts of O*, DFT's layers rebuild the face or react, so their saturation is unsure, and a real face may go on reacting."}, {"member": "Mo(CH2CHCH2)4", "note": "With shared crowding, none. At 450 °C rev-vdW-DF2 favours solid C after Mo(CH2CHCH2)4, by 0.47 eV an atom; and MoO2 after O2, by 1.47 eV an atom; and MoC after CH3OH, by 0.33 eV an atom. The model keeps such atoms on top, for another dose to remove, so a real film may be less pure, or that solid. As the precursor lands, a ligand already lets go of much of its hold on the metal, so its binding includes that, and its first barriers aren't those of the whole molecule. Whether a search finds such a form is partly chance, and can make similar precursors' binding differ by over 2 eV. The precursor's carbon has no sink in the model's main runs, so any that stays shuts the face, and limits the growth by assumption. A lack of deposition by the precursor alone, or a window's upper end, is therefore no sign that it's stable. In the other limit, if its carbon can also become graphite with no barrier, which may be too easy, the precursor alone first goes on depositing at 225 °C in rev-vdW-DF2. Near or below the simulated amounts of O*, DFT's layers rebuild the face or react, so their saturation is unsure, and a real face may go on reacting.", "rev-vdW-DF2": 723.0, "r²SCAN+rVV10": 823.0, "optB88-vdW": 698.0, "RPBE": 548.0}, {"member": "Mo(CH2CHCH2)Cp(CO)2", "note": "With shared crowding, none. How much of it would form wasn't calculated. The model keeps such atoms on top, for another dose to remove, so a real film may be less pure, or that solid. As the precursor lands, a ligand already lets go of much of its hold on the metal, so its binding includes that, and its first barriers aren't those of the whole molecule. Whether a search finds such a form is partly chance, and can make similar precursors' binding differ by over 2 eV. The precursor's carbon has no sink in the model's main runs, so any that stays shuts the face, and limits the growth by assumption. A lack of deposition by the precursor alone, or a window's upper end, is therefore no sign that it's stable. In the other limit, if its carbon can also become graphite with no barrier, which may be too easy, the precursor alone first goes on depositing at 525 °C in rev-vdW-DF2. Near or below the simulated amounts of O*, DFT's layers rebuild the face or react, so their saturation is unsure, and a real face may go on reacting.", "rev-vdW-DF2": 398.0, "r²SCAN+rVV10": 798.0, "optB88-vdW": 498.0, "RPBE": 448.0}, {"member": "Mo(CH2CHCHCH2)3", "note": "With shared crowding, none. The model keeps such atoms on top, for another dose to remove, so a real film may be less pure, or that solid. As the precursor lands, a ligand already lets go of much of its hold on the metal, so its binding includes that, and its first barriers aren't those of the whole molecule. Whether a search finds such a form is partly chance, and can make similar precursors' binding differ by over 2 eV. The precursor's carbon has no sink in the model's main runs, so any that stays shuts the face, and limits the growth by assumption. A lack of deposition by the precursor alone, or a window's upper end, is therefore no sign that it's stable. Near or below the simulated amounts of O*, DFT's layers rebuild the face or react, so their saturation is unsure, and a real face may go on reacting.", "rev-vdW-DF2": 423.0, "r²SCAN+rVV10": 498.0, "optB88-vdW": 448.0, "RPBE": 423.0}, {"member": "Mo(CO)6", "note": "None up to 923 K in r²SCAN+rVV10, optB88-vdW and RPBE. With shared crowding, none. How much of it would form wasn't calculated. The model keeps such atoms on top, for another dose to remove, so a real film may be less pure, or that solid. The precursor's carbon has no sink in the model's main runs, so any that stays shuts the face, and limits the growth by assumption. A lack of deposition by the precursor alone, or a window's upper end, is therefore no sign that it's stable. Near or below the simulated amounts of O*, DFT's layers rebuild the face or react, so their saturation is unsure, and a real face may go on reacting."}, {"member": "Mo(N(CH3)2)4", "note": "None up to 923 K in RPBE. With shared crowding, none. At 525 °C rev-vdW-DF2 favours solid MoC after Mo(N(CH3)2)4, by 0.32 eV an atom; and MoO2 after O2, by 1.41 eV an atom; and MoC after CH3OH, by 0.28 eV an atom. The model keeps such atoms on top, for another dose to remove, so a real film may be less pure, or that solid. The precursor's carbon has no sink in the model's main runs, so any that stays shuts the face, and limits the growth by assumption. A lack of deposition by the precursor alone, or a window's upper end, is therefore no sign that it's stable. In the other limit, if its carbon can also become graphite with no barrier, which may be too easy, the precursor alone first goes on depositing at 525 °C in rev-vdW-DF2. Near or below the simulated amounts of CN* and O*, DFT's layers rebuild the face or react, so their saturation is unsure, and a real face may go on reacting.", "rev-vdW-DF2": 798.0, "r²SCAN+rVV10": 848.0, "optB88-vdW": 798.0}, {"member": "Mo(PF3)6", "note": "None up to 923 K in rev-vdW-DF2, r²SCAN+rVV10, optB88-vdW and RPBE. Near or below the simulated amounts of O*, DFT's layers rebuild the face or react, so their saturation is unsure, and a real face may go on reacting."}, {"member": "Mo(PhEt)2", "note": "None up to 923 K in RPBE. With shared crowding, none. The cycles already deposit from 498 K in r²SCAN+rVV10 (solid MoO2), and only the favouring of that solid keeps this from counting. How much of it would form wasn't calculated. At 200 °C rev-vdW-DF2 favours solid MoC after Mo(PhEt)2, by 0.40 eV an atom; and MoO2 after O2, by 1.68 eV an atom; and MoC after CH3OH, by 0.32 eV an atom. The model keeps such atoms on top, for another dose to remove, so a real film may be less pure, or that solid. The precursor's carbon has no sink in the model's main runs, so any that stays shuts the face, and limits the growth by assumption. A lack of deposition by the precursor alone, or a window's upper end, is therefore no sign that it's stable. In the other limit, if its carbon can also become graphite with no barrier, which may be too easy, the precursor alone first goes on depositing at 200 °C in rev-vdW-DF2. Near or below the simulated amounts of O*, DFT's layers rebuild the face or react, so their saturation is unsure, and a real face may go on reacting.", "rev-vdW-DF2": 448.0, "r²SCAN+rVV10": 823.0, "optB88-vdW": 423.0}, {"member": "Mo(PhMe)2", "note": "None up to 923 K in RPBE. With shared crowding, none. The cycles already deposit from 423 K in r²SCAN+rVV10 (solid MoO2), and only the favouring of that solid keeps this from counting. How much of it would form wasn't calculated. The model keeps such atoms on top, for another dose to remove, so a real film may be less pure, or that solid. Its outcome depends on steps whose tops weren't found. The precursor's carbon has no sink in the model's main runs, so any that stays shuts the face, and limits the growth by assumption. A lack of deposition by the precursor alone, or a window's upper end, is therefore no sign that it's stable. Near or below the simulated amounts of O*, DFT's layers rebuild the face or react, so their saturation is unsure, and a real face may go on reacting.", "rev-vdW-DF2": 398.0, "r²SCAN+rVV10": 823.0, "optB88-vdW": 398.0}, {"member": "Mo(acac)3", "note": "With shared crowding, none. At 450 °C rev-vdW-DF2 favours solid MoC after Mo(acac)3, by 0.38 eV an atom; and MoO2 after O2, by 1.47 eV an atom; and MoC after CH3OH, by 0.33 eV an atom. The model keeps such atoms on top, for another dose to remove, so a real film may be less pure, or that solid. As the precursor lands, a ligand already lets go of much of its hold on the metal, so its binding includes that, and its first barriers aren't those of the whole molecule. Whether a search finds such a form is partly chance, and can make similar precursors' binding differ by over 2 eV. The precursor's carbon has no sink in the model's main runs, so any that stays shuts the face, and limits the growth by assumption. A lack of deposition by the precursor alone, or a window's upper end, is therefore no sign that it's stable. In the other limit, if its carbon can also become graphite with no barrier, which may be too easy, the precursor alone first goes on depositing at 625 °C in rev-vdW-DF2. Near or below the simulated amounts of O*, DFT's layers rebuild the face or react, so their saturation is unsure, and a real face may go on reacting.", "rev-vdW-DF2": 723.0, "r²SCAN+rVV10": 823.0, "optB88-vdW": 748.0, "RPBE": 523.0}, {"member": "MoBr4", "note": "None up to 923 K in optB88-vdW and RPBE. Up to 400 °C the film is etched as MoOBr3 in only some functionals (375 to 400 °C in RPBE), so that may be their error. Near or below the simulated amounts of O*, DFT's layers rebuild the face or react, so their saturation is unsure, and a real face may go on reacting.", "rev-vdW-DF2": 873.0, "r²SCAN+rVV10": 898.0}, {"member": "MoCl4", "note": "None up to 923 K in rev-vdW-DF2, r²SCAN+rVV10, optB88-vdW and RPBE. Near or below the simulated amounts of O*, DFT's layers rebuild the face or react, so their saturation is unsure, and a real face may go on reacting."}, {"member": "MoCl5", "note": "None up to 923 K in rev-vdW-DF2, r²SCAN+rVV10, optB88-vdW and RPBE. MoCl4 leaves as fast as its vapour pressure in the model allows at 50 °C in optB88-vdW. That rate is an upper bound, and the pressure can be several powers of ten off, so any etching, onset or end of growth there is unsure. Near or below the simulated amounts of O*, DFT's layers rebuild the face or react, so their saturation is unsure, and a real face may go on reacting."}, {"member": "MoCp(CO)2(NO)", "note": "With shared crowding, none. How much of it would form wasn't calculated. At 375 °C rev-vdW-DF2 favours solid C after MoCp(CO)2(NO), by 1.08 eV an atom; and MoO2 after O2, by 1.53 eV an atom; and MoC after CH3OH, by 0.33 eV an atom. The model keeps such atoms on top, for another dose to remove, so a real film may be less pure, or that solid. The precursor's carbon has no sink in the model's main runs, so any that stays shuts the face, and limits the growth by assumption. A lack of deposition by the precursor alone, or a window's upper end, is therefore no sign that it's stable. In the other limit, if its carbon can also become graphite with no barrier, which may be too easy, the precursor alone first goes on depositing at 575 °C in rev-vdW-DF2. At 325 °C in RPBE the cycles don't settle, but swing, and their mean is given. Such swings need the model's uniform layer, and may not be real. Near or below the simulated amounts of O*, DFT's layers rebuild the face or react, so their saturation is unsure, and a real face may go on reacting.", "r²SCAN+rVV10": 698.0, "optB88-vdW": 698.0}, {"member": "MoCp2Cl2", "note": "None up to 923 K in rev-vdW-DF2, r²SCAN+rVV10, optB88-vdW and RPBE. As the precursor lands, a ligand already lets go of much of its hold on the metal, so its binding includes that, and its first barriers aren't those of the whole molecule. Whether a search finds such a form is partly chance, and can make similar precursors' binding differ by over 2 eV. The precursor's carbon has no sink in the model's main runs, so any that stays shuts the face, and limits the growth by assumption. A lack of deposition by the precursor alone, or a window's upper end, is therefore no sign that it's stable. In the other limit, if its carbon can also become graphite with no barrier, which may be too easy, the precursor alone first goes on depositing at 400 °C in rev-vdW-DF2. Near or below the simulated amounts of O*, DFT's layers rebuild the face or react, so their saturation is unsure, and a real face may go on reacting."}, {"member": "MoH2(EtCp)2", "note": "With shared crowding, none. The model keeps such atoms on top, for another dose to remove, so a real film may be less pure, or that solid. At 225 °C in RPBE the deposit rises in step with the precursor's dose, though the precursor alone deposits almost nothing. That run has only the shared steps, and may crowd the precursor's own O, N or Si differently, so either result may be false. As the precursor lands, a ligand already lets go of much of its hold on the metal, so its binding includes that, and its first barriers aren't those of the whole molecule. Whether a search finds such a form is partly chance, and can make similar precursors' binding differ by over 2 eV. The precursor's carbon has no sink in the model's main runs, so any that stays shuts the face, and limits the growth by assumption. A lack of deposition by the precursor alone, or a window's upper end, is therefore no sign that it's stable. In the other limit, if its carbon can also become graphite with no barrier, which may be too easy, the precursor alone first goes on depositing at 200 °C in rev-vdW-DF2. Such swings need the model's uniform layer, and may not be real. Near or below the simulated amounts of O*, DFT's layers rebuild the face or react, so their saturation is unsure, and a real face may go on reacting.", "rev-vdW-DF2": 448.0, "r²SCAN+rVV10": 498.0, "optB88-vdW": 448.0, "RPBE": 448.0}, {"member": "MoH2Cp2", "note": "With shared crowding, none. How much of it would form wasn't calculated. The model keeps such atoms on top, for another dose to remove, so a real film may be less pure, or that solid. As the precursor lands, a ligand already lets go of much of its hold on the metal, so its binding includes that, and its first barriers aren't those of the whole molecule. Whether a search finds such a form is partly chance, and can make similar precursors' binding differ by over 2 eV. The precursor's carbon has no sink in the model's main runs, so any that stays shuts the face, and limits the growth by assumption. A lack of deposition by the precursor alone, or a window's upper end, is therefore no sign that it's stable. In the other limit, if its carbon can also become graphite with no barrier, which may be too easy, the precursor alone first goes on depositing at 75 °C in rev-vdW-DF2. At 75 °C in rev-vdW-DF2, where no growth is given, Mo starts to deposit within 200 more cycles, though perhaps not as the pure film. A functional was run so long at one temperature at most, so growth may start late at others too. Such swings need the model's uniform layer, and may not be real. Near or below the simulated amounts of O*, DFT's layers rebuild the face or react, so their saturation is unsure, and a real face may go on reacting.", "rev-vdW-DF2": 398.0, "r²SCAN+rVV10": 798.0, "optB88-vdW": 498.0, "RPBE": 398.0}, {"member": "MoHCp(CO)3", "note": "With shared crowding, none. The cycles already deposit from 448 K in r²SCAN+rVV10 (solid MoO2), 398 K in optB88-vdW (solid MoO2) and 423 K in RPBE (solid MoO2), and only the favouring of that solid keeps this from counting. How much of it would form wasn't calculated. The model keeps such atoms on top, for another dose to remove, so a real film may be less pure, or that solid. The precursor's carbon has no sink in the model's main runs, so any that stays shuts the face, and limits the growth by assumption. A lack of deposition by the precursor alone, or a window's upper end, is therefore no sign that it's stable. Near or below the simulated amounts of O*, DFT's layers rebuild the face or react, so their saturation is unsure, and a real face may go on reacting.", "rev-vdW-DF2": 423.0, "optB88-vdW": 498.0, "RPBE": 448.0}, {"member": "MoI4", "note": "None up to 923 K in rev-vdW-DF2, r²SCAN+rVV10, optB88-vdW and RPBE. MoI3 leaves as fast as its vapour pressure in the model allows at 400 to 425 °C in rev-vdW-DF2; 425 to 525 °C in r²SCAN+rVV10; 425 to 450 °C in optB88-vdW. That rate is an upper bound, and the pressure can be several powers of ten off, so any etching, onset or end of growth there is unsure. In rev-vdW-DF2 MoI4's dose is over 10,000 times its vapour pressure at 50 to 75 °C, so it would probably just condense there. The model doesn't let it, so any growth there may be false. Near or below the simulated amounts of O*, DFT's layers rebuild the face or react, so their saturation is unsure, and a real face may go on reacting."}, {"member": "MoO2(acac)2", "note": "None up to 923 K in rev-vdW-DF2, r²SCAN+rVV10, optB88-vdW and RPBE. The precursor's carbon has no sink in the model's main runs, so any that stays shuts the face, and limits the growth by assumption. A lack of deposition by the precursor alone, or a window's upper end, is therefore no sign that it's stable. In the other limit, if its carbon can also become graphite with no barrier, which may be too easy, the precursor alone first goes on depositing at 625 °C in rev-vdW-DF2. Near or below the simulated amounts of O*, DFT's layers rebuild the face or react, so their saturation is unsure, and a real face may go on reacting."}, {"member": "MoO2Br2", "note": "None up to 923 K in rev-vdW-DF2, r²SCAN+rVV10, optB88-vdW and RPBE. Near or below the simulated amounts of O*, DFT's layers rebuild the face or react, so their saturation is unsure, and a real face may go on reacting."}, {"member": "MoO2Cl2", "note": "None up to 923 K in rev-vdW-DF2, r²SCAN+rVV10, optB88-vdW and RPBE. Near or below the simulated amounts of O*, DFT's layers rebuild the face or react, so their saturation is unsure, and a real face may go on reacting."}, {"member": "MoO2I2", "note": "None up to 923 K in rev-vdW-DF2, r²SCAN+rVV10, optB88-vdW and RPBE. In rev-vdW-DF2 MoO2I2's dose is over 10,000 times its vapour pressure at 50 to 75 °C, so it would probably just condense there. The model doesn't let it, so any growth there may be false. Near or below the simulated amounts of O*, DFT's layers rebuild the face or react, so their saturation is unsure, and a real face may go on reacting."}, {"member": "MoOCl3", "note": "None up to 923 K in rev-vdW-DF2, r²SCAN+rVV10, optB88-vdW and RPBE. MoCl3 or MoCl4 or MoOCl2 leaves as fast as its vapour pressure in the model allows at 50 to 150 and 350 to 375 °C in optB88-vdW. That rate is an upper bound, and the pressure can be several powers of ten off, so any etching, onset or end of growth there is unsure. Near or below the simulated amounts of O*, DFT's layers rebuild the face or react, so their saturation is unsure, and a real face may go on reacting."}, {"member": "MoOCl4", "note": "None up to 923 K in rev-vdW-DF2, r²SCAN+rVV10, optB88-vdW and RPBE. Near or below the simulated amounts of O*, DFT's layers rebuild the face or react, so their saturation is unsure, and a real face may go on reacting."}]}, {"quantity": "the lowest temperature at which the precursor by itself goes on depositing its metal, or a carbide, nitride, oxide or phosphide of it, in K", "methods_and_checks": ["Our own mean-field simulations of thermal ALD on one face of the film, every 25 °C from 50 to 650 °C, with rate constants from plane-wave DFT: rev-vdW-DF2's structures and vibrations, and each functional's single points. The model has only the film's own surface and buries free carbon only where a quantity says so, so it can miss the decomposition that ends a real window. It assumes that by-products never return, so that an uphill cycle can run, that a dose of Si or B limits itself, and that just one layer of a compound film can react in a cycle, and mixes freely. It also assumes that H and a co-reactant's own species don't crowd the precursor's, though in DFT's layers they do. Many windows rest on that, so a note gives rev-vdW-DF2's value with shared crowding where it differs. Each cycle has its own list of steps, whose choice can change a carbon-bearing precursor's growth hundreds of times, and decide whether there is any. A full layer can jam, since a step's products need their whole size in it, which can give a false lack of growth. Growth can be very sensitive to those sizes: making one residue 7% smaller cut one cycle's a hundredfold, and giving fragments that differ only in H their own sizes, in place of one, moved some onsets by over 200 K, in several functionals alike. Growth counts as the film's where it's near its composition, the precursor doesn't go on depositing with its residues, and no one foreign solid stays favoured, with over one atom a nm² of its foreign elements on the face, through all the doses (in unlimited growth, the precursor's) of the last cycle, or of most of the last ones where they swing. One usually is after some dose, so a real film may be impure. Growth doesn't count as self-limited where a longer dose of the precursor, or of a co-reactant with Al or Zn, was found to raise the deposit steeply, to several layers. All four functionals put every checked deposition from a halide, a carbonyl or RuO4 too far uphill, by about half of its enthalpy's mean size, so a lack of growth, or etching, may be false even where they agree. This model missed our pass mark against published processes (70% of each outcome right, and temperatures within 50 K, better than guessing their median and 75% in order). So did an earlier version, whose cases guided its changes. It ran at its own doses, on flat faces, and is fitted to no case, but wasn't built blind to any. Growth counted, self-limited or not, at any temperature that the paper tried, unless one foreign solid stayed favoured. The figures are rev-vdW-DF2's. Its new cases are too few for a pass. Of 6 processes that grew the metal, it grew it in 3, but all of those are just old cases with one more dose. In 6 that grew an oxide or a nitride, it grew no metal, but nothing else either. For 7 precursors, its temperatures of decomposition were a mean 219 K from the published ones (42% of the absolute temperature; +162 K with its sign), or 120 K (23%; +40 K) if their carbon can become graphite, against 85 K for guessing their median. Many of the published ones are only upper bounds, and one is disputed. On the old cases, which are no test of the changes, it grew the metal in 19 of the 24 that did (RPBE in 4, and rev-vdW-DF2 in 2 if every adsorbate crowds every other), and wrongly in 3 of the 11 that didn't. It was off by 78 K (16%; +58 K) in 18 lowest reported temperatures of growth, against 47 K for guessing, and by 267 K (50%; +255 K) in 8 of decomposition, or 126 K (24%; +37 K) with graphite, against 86 K. Temperatures outside 50 to 650 °C count as those ends, and without graphite 9 of the 15 precursors didn't decompose below 650 °C. Most of the processes that grew the metal burn the ligands of Ru, Rh or Ir, and none confirms the model's growth from a chloride, or of a silicide or an aluminide. The model also missed our pass mark on published processes for Co, Cu, Ni, Pt, W and four nitrides, with no silicide or aluminide among them. They were listed beforehand, but the model was then changed after runs on closely related cycles, and a few weren't calculated. In rev-vdW-DF2 it grew the metal in 13 of 15 that did (7 if every adsorbate crowds every other, and 4 in RPBE), though two of those were only a Cu precursor's own decomposition. The count stayed at 13 until more of nitrogen's steps were added, which made it 14, but that came after these results had been seen, so the gain is no test. It grew the metal in just 2 of 12 more that had been set aside as poorer tests. It grew a conducting nitride in 2 of 10 that did, and only from 450 °C. Of 28 that gave an oxide, another nitride or nothing, it wrongly grew the conductor in 11 (4 with that crowding), and nothing in 14. With O₂ or O₃ as the only co-reactant, all 12 processes of Co, Cu, Ni and W really gave oxides, but it gave the metal in 7. It was off by a mean 122 K (23% of the absolute temperature; +89 K with its sign) in 11 lowest reported temperatures of growth, most of all on the nitrides, against 79 K for guessing their median. In 11 temperatures of decomposition, many only bounds and none on Cu or Ni, it was off by 264 K (51%; +264 K), or 135 K (26%; +84 K) with graphite, against 66 K. Those figures count as 650 °C the 2 that didn't grow below that, and the 7 that didn't decompose (1 with graphite)."], "members": [{"member": "Mo((CH3)3CN)2(N(CH3)2)2", "note": "No temperature can be given in rev-vdW-DF2, r²SCAN+rVV10, optB88-vdW and RPBE. The precursor's carbon has no sink in the model's main runs, so any that stays shuts the face, and limits the growth by assumption. A lack of deposition by the precursor alone, or a window's upper end, is therefore no sign that it's stable. In the other limit, if its carbon can also become graphite with no barrier, which may be too easy, the precursor alone first goes on depositing at 550 °C in rev-vdW-DF2. Near or below the simulated amounts of CN*, DFT's layers rebuild the face or react, so their saturation is unsure, and a real face may go on reacting."}, {"member": "Mo((CH3)3CN)2Cl2", "note": "No temperature can be given in rev-vdW-DF2, r²SCAN+rVV10, optB88-vdW and RPBE. The precursor's carbon has no sink in the model's main runs, so any that stays shuts the face, and limits the growth by assumption. A lack of deposition by the precursor alone, or a window's upper end, is therefore no sign that it's stable. In the other limit, if its carbon can also become graphite with no barrier, which may be too easy, the precursor alone first goes on depositing at 625 °C in rev-vdW-DF2."}, {"member": "Mo(C6H6)(CO)3", "note": "The precursor's carbon has no sink in the model's main runs, so any that stays shuts the face, and limits the growth by assumption. A lack of deposition by the precursor alone, or a window's upper end, is therefore no sign that it's stable. In the other limit, if its carbon can also become graphite with no barrier, which may be too easy, the precursor alone first goes on depositing at 225 °C in rev-vdW-DF2. Near or below the simulated amounts of O*, DFT's layers rebuild the face or react, so their saturation is unsure, and a real face may go on reacting.", "rev-vdW-DF2": 648.0, "optB88-vdW": 523.0, "RPBE": 398.0}, {"member": "Mo(C6H6)2", "note": "Perhaps lower in RPBE. That run has only the shared steps, and may crowd the precursor's own O, N or Si differently, so either result may be false. The precursor's carbon has no sink in the model's main runs, so any that stays shuts the face, and limits the growth by assumption. A lack of deposition by the precursor alone, or a window's upper end, is therefore no sign that it's stable. In the other limit, if its carbon can also become graphite with no barrier, which may be too easy, the precursor alone first goes on depositing at 150 °C in rev-vdW-DF2."}, {"member": "Mo(CH2CHCH2)4", "note": "No temperature can be given in rev-vdW-DF2, r²SCAN+rVV10, optB88-vdW and RPBE. As the precursor lands, a ligand already lets go of much of its hold on the metal, so its binding includes that, and its first barriers aren't those of the whole molecule. Whether a search finds such a form is partly chance, and can make similar precursors' binding differ by over 2 eV. The precursor's carbon has no sink in the model's main runs, so any that stays shuts the face, and limits the growth by assumption. A lack of deposition by the precursor alone, or a window's upper end, is therefore no sign that it's stable. In the other limit, if its carbon can also become graphite with no barrier, which may be too easy, the precursor alone first goes on depositing at 225 °C in rev-vdW-DF2."}, {"member": "Mo(CH2CHCH2)Cp(CO)2", "note": "No temperature can be given in rev-vdW-DF2, r²SCAN+rVV10, optB88-vdW and RPBE. As the precursor lands, a ligand already lets go of much of its hold on the metal, so its binding includes that, and its first barriers aren't those of the whole molecule. Whether a search finds such a form is partly chance, and can make similar precursors' binding differ by over 2 eV. The precursor's carbon has no sink in the model's main runs, so any that stays shuts the face, and limits the growth by assumption. A lack of deposition by the precursor alone, or a window's upper end, is therefore no sign that it's stable. In the other limit, if its carbon can also become graphite with no barrier, which may be too easy, the precursor alone first goes on depositing at 525 °C in rev-vdW-DF2. Near or below the simulated amounts of O*, DFT's layers rebuild the face or react, so their saturation is unsure, and a real face may go on reacting."}, {"member": "Mo(CH2CHCHCH2)3", "note": "No temperature can be given in rev-vdW-DF2, r²SCAN+rVV10, optB88-vdW and RPBE. As the precursor lands, a ligand already lets go of much of its hold on the metal, so its binding includes that, and its first barriers aren't those of the whole molecule. Whether a search finds such a form is partly chance, and can make similar precursors' binding differ by over 2 eV. The precursor's carbon has no sink in the model's main runs, so any that stays shuts the face, and limits the growth by assumption. A lack of deposition by the precursor alone, or a window's upper end, is therefore no sign that it's stable."}, {"member": "Mo(CO)6", "note": "Perhaps lower in RPBE. The precursor's carbon has no sink in the model's main runs, so any that stays shuts the face, and limits the growth by assumption. A lack of deposition by the precursor alone, or a window's upper end, is therefore no sign that it's stable. Near or below the simulated amounts of O*, DFT's layers rebuild the face or react, so their saturation is unsure, and a real face may go on reacting.", "rev-vdW-DF2": 398.0, "r²SCAN+rVV10": 423.0, "optB88-vdW": 398.0}, {"member": "Mo(N(CH3)2)4", "note": "No temperature can be given in rev-vdW-DF2, r²SCAN+rVV10, optB88-vdW and RPBE. The precursor's carbon has no sink in the model's main runs, so any that stays shuts the face, and limits the growth by assumption. A lack of deposition by the precursor alone, or a window's upper end, is therefore no sign that it's stable. In the other limit, if its carbon can also become graphite with no barrier, which may be too easy, the precursor alone first goes on depositing at 525 °C in rev-vdW-DF2. Near or below the simulated amounts of CN*, DFT's layers rebuild the face or react, so their saturation is unsure, and a real face may go on reacting."}, {"member": "Mo(PF3)6", "note": "None up to 923 K in rev-vdW-DF2, r²SCAN+rVV10, optB88-vdW and RPBE."}, {"member": "Mo(PhEt)2", "note": "No temperature can be given in r²SCAN+rVV10 and RPBE. With shared crowding, 873 K. The precursor's carbon has no sink in the model's main runs, so any that stays shuts the face, and limits the growth by assumption. A lack of deposition by the precursor alone, or a window's upper end, is therefore no sign that it's stable. In the other limit, if its carbon can also become graphite with no barrier, which may be too easy, the precursor alone first goes on depositing at 200 °C in rev-vdW-DF2.", "rev-vdW-DF2": 923.0, "optB88-vdW": 898.0}, {"member": "Mo(PhMe)2", "note": "No temperature can be given in rev-vdW-DF2, r²SCAN+rVV10, optB88-vdW and RPBE. Its outcome depends on steps whose tops weren't found. The precursor's carbon has no sink in the model's main runs, so any that stays shuts the face, and limits the growth by assumption. A lack of deposition by the precursor alone, or a window's upper end, is therefore no sign that it's stable."}, {"member": "Mo(acac)3", "note": "No temperature can be given in rev-vdW-DF2, r²SCAN+rVV10, optB88-vdW and RPBE. As the precursor lands, a ligand already lets go of much of its hold on the metal, so its binding includes that, and its first barriers aren't those of the whole molecule. Whether a search finds such a form is partly chance, and can make similar precursors' binding differ by over 2 eV. The precursor's carbon has no sink in the model's main runs, so any that stays shuts the face, and limits the growth by assumption. A lack of deposition by the precursor alone, or a window's upper end, is therefore no sign that it's stable. In the other limit, if its carbon can also become graphite with no barrier, which may be too easy, the precursor alone first goes on depositing at 625 °C in rev-vdW-DF2. Near or below the simulated amounts of O*, DFT's layers rebuild the face or react, so their saturation is unsure, and a real face may go on reacting."}, {"member": "MoBr4", "note": "None up to 923 K in RPBE.", "rev-vdW-DF2": 723.0, "r²SCAN+rVV10": 823.0, "optB88-vdW": 748.0}, {"member": "MoCl4", "note": "None up to 923 K in rev-vdW-DF2, r²SCAN+rVV10, optB88-vdW and RPBE."}, {"member": "MoCl5", "note": "None up to 923 K in rev-vdW-DF2, r²SCAN+rVV10, optB88-vdW and RPBE. MoCl4 leaves as fast as its vapour pressure in the model allows at 50 °C in optB88-vdW. That rate is an upper bound, and the pressure can be several powers of ten off, so any etching, onset or end of growth there is unsure."}, {"member": "MoCp(CO)2(NO)", "note": "No temperature can be given in rev-vdW-DF2, r²SCAN+rVV10, optB88-vdW and RPBE. The precursor's carbon has no sink in the model's main runs, so any that stays shuts the face, and limits the growth by assumption. A lack of deposition by the precursor alone, or a window's upper end, is therefore no sign that it's stable. In the other limit, if its carbon can also become graphite with no barrier, which may be too easy, the precursor alone first goes on depositing at 575 °C in rev-vdW-DF2. Near or below the simulated amounts of O*, DFT's layers rebuild the face or react, so their saturation is unsure, and a real face may go on reacting."}, {"member": "MoCp2Cl2", "note": "No temperature can be given in rev-vdW-DF2, r²SCAN+rVV10, optB88-vdW and RPBE. As the precursor lands, a ligand already lets go of much of its hold on the metal, so its binding includes that, and its first barriers aren't those of the whole molecule. Whether a search finds such a form is partly chance, and can make similar precursors' binding differ by over 2 eV. The precursor's carbon has no sink in the model's main runs, so any that stays shuts the face, and limits the growth by assumption. A lack of deposition by the precursor alone, or a window's upper end, is therefore no sign that it's stable. In the other limit, if its carbon can also become graphite with no barrier, which may be too easy, the precursor alone first goes on depositing at 400 °C in rev-vdW-DF2."}, {"member": "MoH2(EtCp)2", "note": "No temperature can be given in rev-vdW-DF2, r²SCAN+rVV10 and optB88-vdW. At 225 °C in RPBE the deposit rises in step with the precursor's dose, though the precursor alone deposits almost nothing. That run has only the shared steps, and may crowd the precursor's own O, N or Si differently, so either result may be false. As the precursor lands, a ligand already lets go of much of its hold on the metal, so its binding includes that, and its first barriers aren't those of the whole molecule. Whether a search finds such a form is partly chance, and can make similar precursors' binding differ by over 2 eV. The precursor's carbon has no sink in the model's main runs, so any that stays shuts the face, and limits the growth by assumption. A lack of deposition by the precursor alone, or a window's upper end, is therefore no sign that it's stable. In the other limit, if its carbon can also become graphite with no barrier, which may be too easy, the precursor alone first goes on depositing at 200 °C in rev-vdW-DF2.", "RPBE": 398.0}, {"member": "MoH2Cp2", "note": "No temperature can be given in rev-vdW-DF2, r²SCAN+rVV10, optB88-vdW and RPBE. As the precursor lands, a ligand already lets go of much of its hold on the metal, so its binding includes that, and its first barriers aren't those of the whole molecule. Whether a search finds such a form is partly chance, and can make similar precursors' binding differ by over 2 eV. The precursor's carbon has no sink in the model's main runs, so any that stays shuts the face, and limits the growth by assumption. A lack of deposition by the precursor alone, or a window's upper end, is therefore no sign that it's stable. In the other limit, if its carbon can also become graphite with no barrier, which may be too easy, the precursor alone first goes on depositing at 75 °C in rev-vdW-DF2."}, {"member": "MoHCp(CO)3", "note": "No temperature can be given in rev-vdW-DF2, r²SCAN+rVV10 and optB88-vdW. The precursor's carbon has no sink in the model's main runs, so any that stays shuts the face, and limits the growth by assumption. A lack of deposition by the precursor alone, or a window's upper end, is therefore no sign that it's stable. Near or below the simulated amounts of O*, DFT's layers rebuild the face or react, so their saturation is unsure, and a real face may go on reacting.", "RPBE": 523.0}, {"member": "MoI4", "note": "MoI3 leaves as fast as its vapour pressure in the model allows at 400 to 425 °C in rev-vdW-DF2; 425 to 525 °C in r²SCAN+rVV10; 425 to 450 °C in optB88-vdW. That rate is an upper bound, and the pressure can be several powers of ten off, so any etching, onset or end of growth there is unsure. In rev-vdW-DF2 MoI4's dose is over 10,000 times its vapour pressure at 50 to 75 °C, so it would probably just condense there. The model doesn't let it, so any growth there may be false.", "rev-vdW-DF2": 523.0, "optB88-vdW": 548.0, "RPBE": 448.0}, {"member": "MoO2(acac)2", "note": "No temperature can be given in rev-vdW-DF2, r²SCAN+rVV10, optB88-vdW and RPBE. The precursor's carbon has no sink in the model's main runs, so any that stays shuts the face, and limits the growth by assumption. A lack of deposition by the precursor alone, or a window's upper end, is therefore no sign that it's stable. In the other limit, if its carbon can also become graphite with no barrier, which may be too easy, the precursor alone first goes on depositing at 625 °C in rev-vdW-DF2. Near or below the simulated amounts of O*, DFT's layers rebuild the face or react, so their saturation is unsure, and a real face may go on reacting."}, {"member": "MoO2Br2", "note": "None up to 923 K in rev-vdW-DF2, r²SCAN+rVV10, optB88-vdW and RPBE. Near or below the simulated amounts of O*, DFT's layers rebuild the face or react, so their saturation is unsure, and a real face may go on reacting."}, {"member": "MoO2Cl2", "note": "None up to 923 K in rev-vdW-DF2, r²SCAN+rVV10, optB88-vdW and RPBE. Near or below the simulated amounts of O*, DFT's layers rebuild the face or react, so their saturation is unsure, and a real face may go on reacting."}, {"member": "MoO2I2", "note": "None up to 923 K in rev-vdW-DF2, r²SCAN+rVV10, optB88-vdW and RPBE. In rev-vdW-DF2 MoO2I2's dose is over 10,000 times its vapour pressure at 50 to 75 °C, so it would probably just condense there. The model doesn't let it, so any growth there may be false. Near or below the simulated amounts of O*, DFT's layers rebuild the face or react, so their saturation is unsure, and a real face may go on reacting."}, {"member": "MoOCl3", "note": "None up to 923 K in r²SCAN+rVV10, optB88-vdW and RPBE. MoCl3 or MoCl4 or MoOCl2 leaves as fast as its vapour pressure in the model allows at 50 to 150 and 350 to 375 °C in optB88-vdW. That rate is an upper bound, and the pressure can be several powers of ten off, so any etching, onset or end of growth there is unsure. Near or below the simulated amounts of O*, DFT's layers rebuild the face or react, so their saturation is unsure, and a real face may go on reacting.", "rev-vdW-DF2": 648.0}, {"member": "MoOCl4", "note": "None up to 923 K in rev-vdW-DF2, r²SCAN+rVV10, optB88-vdW and RPBE. Near or below the simulated amounts of O*, DFT's layers rebuild the face or react, so their saturation is unsure, and a real face may go on reacting."}]}, {"quantity": "the lowest temperature at which one dose of the precursor by itself leaves a C atom a nm² in broken ligands, in K", "methods_and_checks": ["Our own mean-field simulations of thermal ALD on one face of the film, every 25 °C from 50 to 650 °C, with rate constants from plane-wave DFT: rev-vdW-DF2's structures and vibrations, and each functional's single points. The model has only the film's own surface and buries free carbon only where a quantity says so, so it can miss the decomposition that ends a real window. It assumes that by-products never return, so that an uphill cycle can run, that a dose of Si or B limits itself, and that just one layer of a compound film can react in a cycle, and mixes freely. It also assumes that H and a co-reactant's own species don't crowd the precursor's, though in DFT's layers they do. Many windows rest on that, so a note gives rev-vdW-DF2's value with shared crowding where it differs. Each cycle has its own list of steps, whose choice can change a carbon-bearing precursor's growth hundreds of times, and decide whether there is any. A full layer can jam, since a step's products need their whole size in it, which can give a false lack of growth. Growth can be very sensitive to those sizes: making one residue 7% smaller cut one cycle's a hundredfold, and giving fragments that differ only in H their own sizes, in place of one, moved some onsets by over 200 K, in several functionals alike. Growth counts as the film's where it's near its composition, the precursor doesn't go on depositing with its residues, and no one foreign solid stays favoured, with over one atom a nm² of its foreign elements on the face, through all the doses (in unlimited growth, the precursor's) of the last cycle, or of most of the last ones where they swing. One usually is after some dose, so a real film may be impure. Growth doesn't count as self-limited where a longer dose of the precursor, or of a co-reactant with Al or Zn, was found to raise the deposit steeply, to several layers. All four functionals put every checked deposition from a halide, a carbonyl or RuO4 too far uphill, by about half of its enthalpy's mean size, so a lack of growth, or etching, may be false even where they agree. This model missed our pass mark against published processes (70% of each outcome right, and temperatures within 50 K, better than guessing their median and 75% in order). So did an earlier version, whose cases guided its changes. It ran at its own doses, on flat faces, and is fitted to no case, but wasn't built blind to any. Growth counted, self-limited or not, at any temperature that the paper tried, unless one foreign solid stayed favoured. The figures are rev-vdW-DF2's. Its new cases are too few for a pass. Of 6 processes that grew the metal, it grew it in 3, but all of those are just old cases with one more dose. In 6 that grew an oxide or a nitride, it grew no metal, but nothing else either. For 7 precursors, its temperatures of decomposition were a mean 219 K from the published ones (42% of the absolute temperature; +162 K with its sign), or 120 K (23%; +40 K) if their carbon can become graphite, against 85 K for guessing their median. Many of the published ones are only upper bounds, and one is disputed. On the old cases, which are no test of the changes, it grew the metal in 19 of the 24 that did (RPBE in 4, and rev-vdW-DF2 in 2 if every adsorbate crowds every other), and wrongly in 3 of the 11 that didn't. It was off by 78 K (16%; +58 K) in 18 lowest reported temperatures of growth, against 47 K for guessing, and by 267 K (50%; +255 K) in 8 of decomposition, or 126 K (24%; +37 K) with graphite, against 86 K. Temperatures outside 50 to 650 °C count as those ends, and without graphite 9 of the 15 precursors didn't decompose below 650 °C. Most of the processes that grew the metal burn the ligands of Ru, Rh or Ir, and none confirms the model's growth from a chloride, or of a silicide or an aluminide. The model also missed our pass mark on published processes for Co, Cu, Ni, Pt, W and four nitrides, with no silicide or aluminide among them. They were listed beforehand, but the model was then changed after runs on closely related cycles, and a few weren't calculated. In rev-vdW-DF2 it grew the metal in 13 of 15 that did (7 if every adsorbate crowds every other, and 4 in RPBE), though two of those were only a Cu precursor's own decomposition. The count stayed at 13 until more of nitrogen's steps were added, which made it 14, but that came after these results had been seen, so the gain is no test. It grew the metal in just 2 of 12 more that had been set aside as poorer tests. It grew a conducting nitride in 2 of 10 that did, and only from 450 °C. Of 28 that gave an oxide, another nitride or nothing, it wrongly grew the conductor in 11 (4 with that crowding), and nothing in 14. With O₂ or O₃ as the only co-reactant, all 12 processes of Co, Cu, Ni and W really gave oxides, but it gave the metal in 7. It was off by a mean 122 K (23% of the absolute temperature; +89 K with its sign) in 11 lowest reported temperatures of growth, most of all on the nitrides, against 79 K for guessing their median. In 11 temperatures of decomposition, many only bounds and none on Cu or Ni, it was off by 264 K (51%; +264 K), or 135 K (26%; +84 K) with graphite, against 66 K. Those figures count as 650 °C the 2 that didn't grow below that, and the 7 that didn't decompose (1 with graphite)."], "members": [{"member": "Mo((CH3)3CN)2(N(CH3)2)2", "note": "None up to 923 K in RPBE. Perhaps lower in rev-vdW-DF2, r²SCAN+rVV10 and optB88-vdW. The precursor's carbon has no sink in the model's main runs, so any that stays shuts the face, and limits the growth by assumption. A lack of deposition by the precursor alone, or a window's upper end, is therefore no sign that it's stable. In the other limit, if its carbon can also become graphite with no barrier, which may be too easy, the precursor alone first goes on depositing at 550 °C in rev-vdW-DF2. Near or below the simulated amounts of CN*, DFT's layers rebuild the face or react, so their saturation is unsure, and a real face may go on reacting."}, {"member": "Mo((CH3)3CN)2Cl2", "note": "Perhaps lower in rev-vdW-DF2, r²SCAN+rVV10, optB88-vdW and RPBE. The precursor's carbon has no sink in the model's main runs, so any that stays shuts the face, and limits the growth by assumption. A lack of deposition by the precursor alone, or a window's upper end, is therefore no sign that it's stable. In the other limit, if its carbon can also become graphite with no barrier, which may be too easy, the precursor alone first goes on depositing at 625 °C in rev-vdW-DF2."}, {"member": "Mo(C6H6)(CO)3", "note": "The precursor's carbon has no sink in the model's main runs, so any that stays shuts the face, and limits the growth by assumption. A lack of deposition by the precursor alone, or a window's upper end, is therefore no sign that it's stable. In the other limit, if its carbon can also become graphite with no barrier, which may be too easy, the precursor alone first goes on depositing at 225 °C in rev-vdW-DF2. Near or below the simulated amounts of O*, DFT's layers rebuild the face or react, so their saturation is unsure, and a real face may go on reacting.", "rev-vdW-DF2": 473.0, "r²SCAN+rVV10": 498.0, "optB88-vdW": 473.0}, {"member": "Mo(C6H6)2", "note": "Perhaps lower in rev-vdW-DF2, r²SCAN+rVV10, optB88-vdW and RPBE. That run has only the shared steps, and may crowd the precursor's own O, N or Si differently, so either result may be false. The precursor's carbon has no sink in the model's main runs, so any that stays shuts the face, and limits the growth by assumption. A lack of deposition by the precursor alone, or a window's upper end, is therefore no sign that it's stable. In the other limit, if its carbon can also become graphite with no barrier, which may be too easy, the precursor alone first goes on depositing at 150 °C in rev-vdW-DF2."}, {"member": "Mo(CH2CHCH2)4", "note": "Perhaps lower in rev-vdW-DF2, r²SCAN+rVV10, optB88-vdW and RPBE. As the precursor lands, a ligand already lets go of much of its hold on the metal, so its binding includes that, and its first barriers aren't those of the whole molecule. Whether a search finds such a form is partly chance, and can make similar precursors' binding differ by over 2 eV. The precursor's carbon has no sink in the model's main runs, so any that stays shuts the face, and limits the growth by assumption. A lack of deposition by the precursor alone, or a window's upper end, is therefore no sign that it's stable. In the other limit, if its carbon can also become graphite with no barrier, which may be too easy, the precursor alone first goes on depositing at 225 °C in rev-vdW-DF2."}, {"member": "Mo(CH2CHCH2)Cp(CO)2", "note": "Perhaps lower in rev-vdW-DF2, r²SCAN+rVV10, optB88-vdW and RPBE. As the precursor lands, a ligand already lets go of much of its hold on the metal, so its binding includes that, and its first barriers aren't those of the whole molecule. Whether a search finds such a form is partly chance, and can make similar precursors' binding differ by over 2 eV. The precursor's carbon has no sink in the model's main runs, so any that stays shuts the face, and limits the growth by assumption. A lack of deposition by the precursor alone, or a window's upper end, is therefore no sign that it's stable. In the other limit, if its carbon can also become graphite with no barrier, which may be too easy, the precursor alone first goes on depositing at 525 °C in rev-vdW-DF2. Near or below the simulated amounts of O*, DFT's layers rebuild the face or react, so their saturation is unsure, and a real face may go on reacting."}, {"member": "Mo(CH2CHCHCH2)3", "note": "Perhaps lower in rev-vdW-DF2, r²SCAN+rVV10, optB88-vdW and RPBE. As the precursor lands, a ligand already lets go of much of its hold on the metal, so its binding includes that, and its first barriers aren't those of the whole molecule. Whether a search finds such a form is partly chance, and can make similar precursors' binding differ by over 2 eV. The precursor's carbon has no sink in the model's main runs, so any that stays shuts the face, and limits the growth by assumption. A lack of deposition by the precursor alone, or a window's upper end, is therefore no sign that it's stable."}, {"member": "Mo(CO)6", "note": "The precursor's carbon has no sink in the model's main runs, so any that stays shuts the face, and limits the growth by assumption. A lack of deposition by the precursor alone, or a window's upper end, is therefore no sign that it's stable. Near or below the simulated amounts of O*, DFT's layers rebuild the face or react, so their saturation is unsure, and a real face may go on reacting.", "rev-vdW-DF2": 473.0, "r²SCAN+rVV10": 523.0, "optB88-vdW": 448.0, "RPBE": 398.0}, {"member": "Mo(N(CH3)2)4", "note": "Perhaps lower in rev-vdW-DF2, r²SCAN+rVV10, optB88-vdW and RPBE. The precursor's carbon has no sink in the model's main runs, so any that stays shuts the face, and limits the growth by assumption. A lack of deposition by the precursor alone, or a window's upper end, is therefore no sign that it's stable. In the other limit, if its carbon can also become graphite with no barrier, which may be too easy, the precursor alone first goes on depositing at 525 °C in rev-vdW-DF2. Near or below the simulated amounts of CN*, DFT's layers rebuild the face or react, so their saturation is unsure, and a real face may go on reacting."}, {"member": "Mo(PhEt)2", "note": "None up to 923 K in RPBE. Perhaps lower in rev-vdW-DF2, r²SCAN+rVV10 and optB88-vdW. The precursor's carbon has no sink in the model's main runs, so any that stays shuts the face, and limits the growth by assumption. A lack of deposition by the precursor alone, or a window's upper end, is therefore no sign that it's stable. In the other limit, if its carbon can also become graphite with no barrier, which may be too easy, the precursor alone first goes on depositing at 200 °C in rev-vdW-DF2."}, {"member": "Mo(PhMe)2", "note": "None up to 923 K in RPBE. Perhaps lower in rev-vdW-DF2, r²SCAN+rVV10 and optB88-vdW. Its outcome depends on steps whose tops weren't found. The precursor's carbon has no sink in the model's main runs, so any that stays shuts the face, and limits the growth by assumption. A lack of deposition by the precursor alone, or a window's upper end, is therefore no sign that it's stable."}, {"member": "Mo(acac)3", "note": "Perhaps lower in RPBE. As the precursor lands, a ligand already lets go of much of its hold on the metal, so its binding includes that, and its first barriers aren't those of the whole molecule. Whether a search finds such a form is partly chance, and can make similar precursors' binding differ by over 2 eV. The precursor's carbon has no sink in the model's main runs, so any that stays shuts the face, and limits the growth by assumption. A lack of deposition by the precursor alone, or a window's upper end, is therefore no sign that it's stable. In the other limit, if its carbon can also become graphite with no barrier, which may be too easy, the precursor alone first goes on depositing at 625 °C in rev-vdW-DF2. Near or below the simulated amounts of O*, DFT's layers rebuild the face or react, so their saturation is unsure, and a real face may go on reacting.", "rev-vdW-DF2": 348.0, "r²SCAN+rVV10": 423.0, "optB88-vdW": 348.0}, {"member": "MoCp(CO)2(NO)", "note": "With shared crowding, 698 K. The precursor's carbon has no sink in the model's main runs, so any that stays shuts the face, and limits the growth by assumption. A lack of deposition by the precursor alone, or a window's upper end, is therefore no sign that it's stable. In the other limit, if its carbon can also become graphite with no barrier, which may be too easy, the precursor alone first goes on depositing at 575 °C in rev-vdW-DF2. Near or below the simulated amounts of O*, DFT's layers rebuild the face or react, so their saturation is unsure, and a real face may go on reacting.", "rev-vdW-DF2": 673.0, "r²SCAN+rVV10": 723.0, "optB88-vdW": 698.0, "RPBE": 648.0}, {"member": "MoCp2Cl2", "note": "Perhaps lower in rev-vdW-DF2, r²SCAN+rVV10, optB88-vdW and RPBE. As the precursor lands, a ligand already lets go of much of its hold on the metal, so its binding includes that, and its first barriers aren't those of the whole molecule. Whether a search finds such a form is partly chance, and can make similar precursors' binding differ by over 2 eV. The precursor's carbon has no sink in the model's main runs, so any that stays shuts the face, and limits the growth by assumption. A lack of deposition by the precursor alone, or a window's upper end, is therefore no sign that it's stable. In the other limit, if its carbon can also become graphite with no barrier, which may be too easy, the precursor alone first goes on depositing at 400 °C in rev-vdW-DF2."}, {"member": "MoH2(EtCp)2", "note": "Perhaps lower in rev-vdW-DF2, r²SCAN+rVV10, optB88-vdW and RPBE. At 225 °C in RPBE the deposit rises in step with the precursor's dose, though the precursor alone deposits almost nothing. That run has only the shared steps, and may crowd the precursor's own O, N or Si differently, so either result may be false. As the precursor lands, a ligand already lets go of much of its hold on the metal, so its binding includes that, and its first barriers aren't those of the whole molecule. Whether a search finds such a form is partly chance, and can make similar precursors' binding differ by over 2 eV. The precursor's carbon has no sink in the model's main runs, so any that stays shuts the face, and limits the growth by assumption. A lack of deposition by the precursor alone, or a window's upper end, is therefore no sign that it's stable. In the other limit, if its carbon can also become graphite with no barrier, which may be too easy, the precursor alone first goes on depositing at 200 °C in rev-vdW-DF2."}, {"member": "MoH2Cp2", "note": "Perhaps lower in rev-vdW-DF2, r²SCAN+rVV10, optB88-vdW and RPBE. As the precursor lands, a ligand already lets go of much of its hold on the metal, so its binding includes that, and its first barriers aren't those of the whole molecule. Whether a search finds such a form is partly chance, and can make similar precursors' binding differ by over 2 eV. The precursor's carbon has no sink in the model's main runs, so any that stays shuts the face, and limits the growth by assumption. A lack of deposition by the precursor alone, or a window's upper end, is therefore no sign that it's stable. In the other limit, if its carbon can also become graphite with no barrier, which may be too easy, the precursor alone first goes on depositing at 75 °C in rev-vdW-DF2."}, {"member": "MoHCp(CO)3", "note": "With shared crowding, 473 K. The precursor's carbon has no sink in the model's main runs, so any that stays shuts the face, and limits the growth by assumption. A lack of deposition by the precursor alone, or a window's upper end, is therefore no sign that it's stable. Near or below the simulated amounts of O*, DFT's layers rebuild the face or react, so their saturation is unsure, and a real face may go on reacting.", "rev-vdW-DF2": 523.0, "r²SCAN+rVV10": 548.0, "optB88-vdW": 498.0, "RPBE": 448.0}, {"member": "MoO2(acac)2", "note": "Perhaps lower in rev-vdW-DF2, r²SCAN+rVV10, optB88-vdW and RPBE. The precursor's carbon has no sink in the model's main runs, so any that stays shuts the face, and limits the growth by assumption. A lack of deposition by the precursor alone, or a window's upper end, is therefore no sign that it's stable. In the other limit, if its carbon can also become graphite with no barrier, which may be too easy, the precursor alone first goes on depositing at 625 °C in rev-vdW-DF2. Near or below the simulated amounts of O*, DFT's layers rebuild the face or react, so their saturation is unsure, and a real face may go on reacting."}]}, {"quantity": "the lowest temperature at which the precursor by itself goes on depositing if its carbon can also become graphite with no barrier, in K", "methods_and_checks": ["Our own mean-field simulations of thermal ALD on one face of the film, every 25 °C from 50 to 650 °C, with rate constants from plane-wave DFT: rev-vdW-DF2's structures and vibrations, and each functional's single points. The model has only the film's own surface and buries free carbon only where a quantity says so, so it can miss the decomposition that ends a real window. It assumes that by-products never return, so that an uphill cycle can run, that a dose of Si or B limits itself, and that just one layer of a compound film can react in a cycle, and mixes freely. It also assumes that H and a co-reactant's own species don't crowd the precursor's, though in DFT's layers they do. Many windows rest on that, so a note gives rev-vdW-DF2's value with shared crowding where it differs. Each cycle has its own list of steps, whose choice can change a carbon-bearing precursor's growth hundreds of times, and decide whether there is any. A full layer can jam, since a step's products need their whole size in it, which can give a false lack of growth. Growth can be very sensitive to those sizes: making one residue 7% smaller cut one cycle's a hundredfold, and giving fragments that differ only in H their own sizes, in place of one, moved some onsets by over 200 K, in several functionals alike. Growth counts as the film's where it's near its composition, the precursor doesn't go on depositing with its residues, and no one foreign solid stays favoured, with over one atom a nm² of its foreign elements on the face, through all the doses (in unlimited growth, the precursor's) of the last cycle, or of most of the last ones where they swing. One usually is after some dose, so a real film may be impure. Growth doesn't count as self-limited where a longer dose of the precursor, or of a co-reactant with Al or Zn, was found to raise the deposit steeply, to several layers. All four functionals put every checked deposition from a halide, a carbonyl or RuO4 too far uphill, by about half of its enthalpy's mean size, so a lack of growth, or etching, may be false even where they agree. This model missed our pass mark against published processes (70% of each outcome right, and temperatures within 50 K, better than guessing their median and 75% in order). So did an earlier version, whose cases guided its changes. It ran at its own doses, on flat faces, and is fitted to no case, but wasn't built blind to any. Growth counted, self-limited or not, at any temperature that the paper tried, unless one foreign solid stayed favoured. The figures are rev-vdW-DF2's. Its new cases are too few for a pass. Of 6 processes that grew the metal, it grew it in 3, but all of those are just old cases with one more dose. In 6 that grew an oxide or a nitride, it grew no metal, but nothing else either. For 7 precursors, its temperatures of decomposition were a mean 219 K from the published ones (42% of the absolute temperature; +162 K with its sign), or 120 K (23%; +40 K) if their carbon can become graphite, against 85 K for guessing their median. Many of the published ones are only upper bounds, and one is disputed. On the old cases, which are no test of the changes, it grew the metal in 19 of the 24 that did (RPBE in 4, and rev-vdW-DF2 in 2 if every adsorbate crowds every other), and wrongly in 3 of the 11 that didn't. It was off by 78 K (16%; +58 K) in 18 lowest reported temperatures of growth, against 47 K for guessing, and by 267 K (50%; +255 K) in 8 of decomposition, or 126 K (24%; +37 K) with graphite, against 86 K. Temperatures outside 50 to 650 °C count as those ends, and without graphite 9 of the 15 precursors didn't decompose below 650 °C. Most of the processes that grew the metal burn the ligands of Ru, Rh or Ir, and none confirms the model's growth from a chloride, or of a silicide or an aluminide. The model also missed our pass mark on published processes for Co, Cu, Ni, Pt, W and four nitrides, with no silicide or aluminide among them. They were listed beforehand, but the model was then changed after runs on closely related cycles, and a few weren't calculated. In rev-vdW-DF2 it grew the metal in 13 of 15 that did (7 if every adsorbate crowds every other, and 4 in RPBE), though two of those were only a Cu precursor's own decomposition. The count stayed at 13 until more of nitrogen's steps were added, which made it 14, but that came after these results had been seen, so the gain is no test. It grew the metal in just 2 of 12 more that had been set aside as poorer tests. It grew a conducting nitride in 2 of 10 that did, and only from 450 °C. Of 28 that gave an oxide, another nitride or nothing, it wrongly grew the conductor in 11 (4 with that crowding), and nothing in 14. With O₂ or O₃ as the only co-reactant, all 12 processes of Co, Cu, Ni and W really gave oxides, but it gave the metal in 7. It was off by a mean 122 K (23% of the absolute temperature; +89 K with its sign) in 11 lowest reported temperatures of growth, most of all on the nitrides, against 79 K for guessing their median. In 11 temperatures of decomposition, many only bounds and none on Cu or Ni, it was off by 264 K (51%; +264 K), or 135 K (26%; +84 K) with graphite, against 66 K. Those figures count as 650 °C the 2 that didn't grow below that, and the 7 that didn't decompose (1 with graphite)."], "members": [{"member": "Mo((CH3)3CN)2(N(CH3)2)2", "note": "No temperature can be given in RPBE. The precursor's carbon has no sink in the model's main runs, so any that stays shuts the face, and limits the growth by assumption. A lack of deposition by the precursor alone, or a window's upper end, is therefore no sign that it's stable. In the other limit, if its carbon can also become graphite with no barrier, which may be too easy, the precursor alone first goes on depositing at 550 °C in rev-vdW-DF2. Near or below the simulated amounts of CN*, DFT's layers rebuild the face or react, so their saturation is unsure, and a real face may go on reacting.", "rev-vdW-DF2": 823.0, "r²SCAN+rVV10": 873.0, "optB88-vdW": 823.0}, {"member": "Mo((CH3)3CN)2Cl2", "note": "No temperature can be given in RPBE. With shared crowding, none. The precursor's carbon has no sink in the model's main runs, so any that stays shuts the face, and limits the growth by assumption. A lack of deposition by the precursor alone, or a window's upper end, is therefore no sign that it's stable. In the other limit, if its carbon can also become graphite with no barrier, which may be too easy, the precursor alone first goes on depositing at 625 °C in rev-vdW-DF2.", "rev-vdW-DF2": 898.0, "r²SCAN+rVV10": 873.0, "optB88-vdW": 898.0}, {"member": "Mo(C6H6)(CO)3", "note": "The precursor's carbon has no sink in the model's main runs, so any that stays shuts the face, and limits the growth by assumption. A lack of deposition by the precursor alone, or a window's upper end, is therefore no sign that it's stable. In the other limit, if its carbon can also become graphite with no barrier, which may be too easy, the precursor alone first goes on depositing at 225 °C in rev-vdW-DF2. Near or below the simulated amounts of O*, DFT's layers rebuild the face or react, so their saturation is unsure, and a real face may go on reacting.", "rev-vdW-DF2": 498.0, "r²SCAN+rVV10": 523.0, "optB88-vdW": 498.0}, {"member": "Mo(C6H6)2", "note": "Perhaps lower in RPBE. That run has only the shared steps, and may crowd the precursor's own O, N or Si differently, so either result may be false. The precursor's carbon has no sink in the model's main runs, so any that stays shuts the face, and limits the growth by assumption. A lack of deposition by the precursor alone, or a window's upper end, is therefore no sign that it's stable. In the other limit, if its carbon can also become graphite with no barrier, which may be too easy, the precursor alone first goes on depositing at 150 °C in rev-vdW-DF2.", "rev-vdW-DF2": 423.0, "r²SCAN+rVV10": 423.0, "optB88-vdW": 423.0}, {"member": "Mo(CH2CHCH2)4", "note": "As the precursor lands, a ligand already lets go of much of its hold on the metal, so its binding includes that, and its first barriers aren't those of the whole molecule. Whether a search finds such a form is partly chance, and can make similar precursors' binding differ by over 2 eV. The precursor's carbon has no sink in the model's main runs, so any that stays shuts the face, and limits the growth by assumption. A lack of deposition by the precursor alone, or a window's upper end, is therefore no sign that it's stable. In the other limit, if its carbon can also become graphite with no barrier, which may be too easy, the precursor alone first goes on depositing at 225 °C in rev-vdW-DF2.", "rev-vdW-DF2": 498.0, "r²SCAN+rVV10": 523.0, "optB88-vdW": 448.0, "RPBE": 448.0}, {"member": "Mo(CH2CHCH2)Cp(CO)2", "note": "With shared crowding, 748 K. As the precursor lands, a ligand already lets go of much of its hold on the metal, so its binding includes that, and its first barriers aren't those of the whole molecule. Whether a search finds such a form is partly chance, and can make similar precursors' binding differ by over 2 eV. The precursor's carbon has no sink in the model's main runs, so any that stays shuts the face, and limits the growth by assumption. A lack of deposition by the precursor alone, or a window's upper end, is therefore no sign that it's stable. In the other limit, if its carbon can also become graphite with no barrier, which may be too easy, the precursor alone first goes on depositing at 525 °C in rev-vdW-DF2. Near or below the simulated amounts of O*, DFT's layers rebuild the face or react, so their saturation is unsure, and a real face may go on reacting.", "rev-vdW-DF2": 798.0, "r²SCAN+rVV10": 873.0, "optB88-vdW": 823.0}, {"member": "Mo(CH2CHCHCH2)3", "note": "As the precursor lands, a ligand already lets go of much of its hold on the metal, so its binding includes that, and its first barriers aren't those of the whole molecule. Whether a search finds such a form is partly chance, and can make similar precursors' binding differ by over 2 eV. The precursor's carbon has no sink in the model's main runs, so any that stays shuts the face, and limits the growth by assumption. A lack of deposition by the precursor alone, or a window's upper end, is therefore no sign that it's stable.", "rev-vdW-DF2": 398.0, "r²SCAN+rVV10": 423.0, "optB88-vdW": 348.0, "RPBE": 348.0}, {"member": "Mo(CO)6", "note": "Perhaps lower in RPBE. The precursor's carbon has no sink in the model's main runs, so any that stays shuts the face, and limits the growth by assumption. A lack of deposition by the precursor alone, or a window's upper end, is therefore no sign that it's stable. Near or below the simulated amounts of O*, DFT's layers rebuild the face or react, so their saturation is unsure, and a real face may go on reacting.", "rev-vdW-DF2": 398.0, "r²SCAN+rVV10": 423.0, "optB88-vdW": 398.0}, {"member": "Mo(N(CH3)2)4", "note": "No temperature can be given in RPBE. The precursor's carbon has no sink in the model's main runs, so any that stays shuts the face, and limits the growth by assumption. A lack of deposition by the precursor alone, or a window's upper end, is therefore no sign that it's stable. In the other limit, if its carbon can also become graphite with no barrier, which may be too easy, the precursor alone first goes on depositing at 525 °C in rev-vdW-DF2. Near or below the simulated amounts of CN*, DFT's layers rebuild the face or react, so their saturation is unsure, and a real face may go on reacting.", "rev-vdW-DF2": 798.0, "r²SCAN+rVV10": 848.0, "optB88-vdW": 798.0}, {"member": "Mo(PhEt)2", "note": "No temperature can be given in RPBE. The precursor's carbon has no sink in the model's main runs, so any that stays shuts the face, and limits the growth by assumption. A lack of deposition by the precursor alone, or a window's upper end, is therefore no sign that it's stable. In the other limit, if its carbon can also become graphite with no barrier, which may be too easy, the precursor alone first goes on depositing at 200 °C in rev-vdW-DF2.", "rev-vdW-DF2": 473.0, "r²SCAN+rVV10": 523.0, "optB88-vdW": 473.0}, {"member": "Mo(PhMe)2", "note": "No temperature can be given in RPBE. Its outcome depends on steps whose tops weren't found. The precursor's carbon has no sink in the model's main runs, so any that stays shuts the face, and limits the growth by assumption. A lack of deposition by the precursor alone, or a window's upper end, is therefore no sign that it's stable."}, {"member": "Mo(acac)3", "note": "No temperature can be given in r²SCAN+rVV10 and RPBE. As the precursor lands, a ligand already lets go of much of its hold on the metal, so its binding includes that, and its first barriers aren't those of the whole molecule. Whether a search finds such a form is partly chance, and can make similar precursors' binding differ by over 2 eV. The precursor's carbon has no sink in the model's main runs, so any that stays shuts the face, and limits the growth by assumption. A lack of deposition by the precursor alone, or a window's upper end, is therefore no sign that it's stable. In the other limit, if its carbon can also become graphite with no barrier, which may be too easy, the precursor alone first goes on depositing at 625 °C in rev-vdW-DF2. Near or below the simulated amounts of O*, DFT's layers rebuild the face or react, so their saturation is unsure, and a real face may go on reacting.", "rev-vdW-DF2": 898.0, "optB88-vdW": 898.0}, {"member": "MoCp(CO)2(NO)", "note": "The precursor's carbon has no sink in the model's main runs, so any that stays shuts the face, and limits the growth by assumption. A lack of deposition by the precursor alone, or a window's upper end, is therefore no sign that it's stable. In the other limit, if its carbon can also become graphite with no barrier, which may be too easy, the precursor alone first goes on depositing at 575 °C in rev-vdW-DF2. Near or below the simulated amounts of O*, DFT's layers rebuild the face or react, so their saturation is unsure, and a real face may go on reacting.", "rev-vdW-DF2": 848.0, "r²SCAN+rVV10": 923.0, "optB88-vdW": 823.0, "RPBE": 873.0}, {"member": "MoCp2Cl2", "note": "As the precursor lands, a ligand already lets go of much of its hold on the metal, so its binding includes that, and its first barriers aren't those of the whole molecule. Whether a search finds such a form is partly chance, and can make similar precursors' binding differ by over 2 eV. The precursor's carbon has no sink in the model's main runs, so any that stays shuts the face, and limits the growth by assumption. A lack of deposition by the precursor alone, or a window's upper end, is therefore no sign that it's stable. In the other limit, if its carbon can also become graphite with no barrier, which may be too easy, the precursor alone first goes on depositing at 400 °C in rev-vdW-DF2.", "rev-vdW-DF2": 673.0, "r²SCAN+rVV10": 548.0, "optB88-vdW": 673.0, "RPBE": 698.0}, {"member": "MoH2(EtCp)2", "note": "At 225 °C in RPBE the deposit rises in step with the precursor's dose, though the precursor alone deposits almost nothing. That run has only the shared steps, and may crowd the precursor's own O, N or Si differently, so either result may be false. As the precursor lands, a ligand already lets go of much of its hold on the metal, so its binding includes that, and its first barriers aren't those of the whole molecule. Whether a search finds such a form is partly chance, and can make similar precursors' binding differ by over 2 eV. The precursor's carbon has no sink in the model's main runs, so any that stays shuts the face, and limits the growth by assumption. A lack of deposition by the precursor alone, or a window's upper end, is therefore no sign that it's stable. In the other limit, if its carbon can also become graphite with no barrier, which may be too easy, the precursor alone first goes on depositing at 200 °C in rev-vdW-DF2.", "rev-vdW-DF2": 473.0, "r²SCAN+rVV10": 498.0, "optB88-vdW": 473.0, "RPBE": 423.0}, {"member": "MoH2Cp2", "note": "With shared crowding, 473 K. As the precursor lands, a ligand already lets go of much of its hold on the metal, so its binding includes that, and its first barriers aren't those of the whole molecule. Whether a search finds such a form is partly chance, and can make similar precursors' binding differ by over 2 eV. The precursor's carbon has no sink in the model's main runs, so any that stays shuts the face, and limits the growth by assumption. A lack of deposition by the precursor alone, or a window's upper end, is therefore no sign that it's stable. In the other limit, if its carbon can also become graphite with no barrier, which may be too easy, the precursor alone first goes on depositing at 75 °C in rev-vdW-DF2.", "rev-vdW-DF2": 348.0, "optB88-vdW": 448.0}, {"member": "MoHCp(CO)3", "note": "With shared crowding, 473 K. The precursor's carbon has no sink in the model's main runs, so any that stays shuts the face, and limits the growth by assumption. A lack of deposition by the precursor alone, or a window's upper end, is therefore no sign that it's stable. Near or below the simulated amounts of O*, DFT's layers rebuild the face or react, so their saturation is unsure, and a real face may go on reacting.", "rev-vdW-DF2": 523.0, "r²SCAN+rVV10": 548.0, "optB88-vdW": 498.0, "RPBE": 423.0}, {"member": "MoO2(acac)2", "note": "No temperature can be given in r²SCAN+rVV10 and RPBE. The precursor's carbon has no sink in the model's main runs, so any that stays shuts the face, and limits the growth by assumption. A lack of deposition by the precursor alone, or a window's upper end, is therefore no sign that it's stable. In the other limit, if its carbon can also become graphite with no barrier, which may be too easy, the precursor alone first goes on depositing at 625 °C in rev-vdW-DF2. Near or below the simulated amounts of O*, DFT's layers rebuild the face or react, so their saturation is unsure, and a real face may go on reacting.", "rev-vdW-DF2": 898.0, "optB88-vdW": 898.0}]}, {"quantity": "the width of the film's window of self-limited growth up to 400 °C, in K (25 for each temperature in it)", "methods_and_checks": ["Our own mean-field simulations of thermal ALD on one face of the film, every 25 °C from 50 to 650 °C, with rate constants from plane-wave DFT: rev-vdW-DF2's structures and vibrations, and each functional's single points. The model has only the film's own surface and buries free carbon only where a quantity says so, so it can miss the decomposition that ends a real window. It assumes that by-products never return, so that an uphill cycle can run, that a dose of Si or B limits itself, and that just one layer of a compound film can react in a cycle, and mixes freely. It also assumes that H and a co-reactant's own species don't crowd the precursor's, though in DFT's layers they do. Many windows rest on that, so a note gives rev-vdW-DF2's value with shared crowding where it differs. Each cycle has its own list of steps, whose choice can change a carbon-bearing precursor's growth hundreds of times, and decide whether there is any. A full layer can jam, since a step's products need their whole size in it, which can give a false lack of growth. Growth can be very sensitive to those sizes: making one residue 7% smaller cut one cycle's a hundredfold, and giving fragments that differ only in H their own sizes, in place of one, moved some onsets by over 200 K, in several functionals alike. Growth counts as the film's where it's near its composition, the precursor doesn't go on depositing with its residues, and no one foreign solid stays favoured, with over one atom a nm² of its foreign elements on the face, through all the doses (in unlimited growth, the precursor's) of the last cycle, or of most of the last ones where they swing. One usually is after some dose, so a real film may be impure. Growth doesn't count as self-limited where a longer dose of the precursor, or of a co-reactant with Al or Zn, was found to raise the deposit steeply, to several layers. All four functionals put every checked deposition from a halide, a carbonyl or RuO4 too far uphill, by about half of its enthalpy's mean size, so a lack of growth, or etching, may be false even where they agree. This model missed our pass mark against published processes (70% of each outcome right, and temperatures within 50 K, better than guessing their median and 75% in order). So did an earlier version, whose cases guided its changes. It ran at its own doses, on flat faces, and is fitted to no case, but wasn't built blind to any. Growth counted, self-limited or not, at any temperature that the paper tried, unless one foreign solid stayed favoured. The figures are rev-vdW-DF2's. Its new cases are too few for a pass. Of 6 processes that grew the metal, it grew it in 3, but all of those are just old cases with one more dose. In 6 that grew an oxide or a nitride, it grew no metal, but nothing else either. For 7 precursors, its temperatures of decomposition were a mean 219 K from the published ones (42% of the absolute temperature; +162 K with its sign), or 120 K (23%; +40 K) if their carbon can become graphite, against 85 K for guessing their median. Many of the published ones are only upper bounds, and one is disputed. On the old cases, which are no test of the changes, it grew the metal in 19 of the 24 that did (RPBE in 4, and rev-vdW-DF2 in 2 if every adsorbate crowds every other), and wrongly in 3 of the 11 that didn't. It was off by 78 K (16%; +58 K) in 18 lowest reported temperatures of growth, against 47 K for guessing, and by 267 K (50%; +255 K) in 8 of decomposition, or 126 K (24%; +37 K) with graphite, against 86 K. Temperatures outside 50 to 650 °C count as those ends, and without graphite 9 of the 15 precursors didn't decompose below 650 °C. Most of the processes that grew the metal burn the ligands of Ru, Rh or Ir, and none confirms the model's growth from a chloride, or of a silicide or an aluminide. The model also missed our pass mark on published processes for Co, Cu, Ni, Pt, W and four nitrides, with no silicide or aluminide among them. They were listed beforehand, but the model was then changed after runs on closely related cycles, and a few weren't calculated. In rev-vdW-DF2 it grew the metal in 13 of 15 that did (7 if every adsorbate crowds every other, and 4 in RPBE), though two of those were only a Cu precursor's own decomposition. The count stayed at 13 until more of nitrogen's steps were added, which made it 14, but that came after these results had been seen, so the gain is no test. It grew the metal in just 2 of 12 more that had been set aside as poorer tests. It grew a conducting nitride in 2 of 10 that did, and only from 450 °C. Of 28 that gave an oxide, another nitride or nothing, it wrongly grew the conductor in 11 (4 with that crowding), and nothing in 14. With O₂ or O₃ as the only co-reactant, all 12 processes of Co, Cu, Ni and W really gave oxides, but it gave the metal in 7. It was off by a mean 122 K (23% of the absolute temperature; +89 K with its sign) in 11 lowest reported temperatures of growth, most of all on the nitrides, against 79 K for guessing their median. In 11 temperatures of decomposition, many only bounds and none on Cu or Ni, it was off by 264 K (51%; +264 K), or 135 K (26%; +84 K) with graphite, against 66 K. Those figures count as 650 °C the 2 that didn't grow below that, and the 7 that didn't decompose (1 with graphite)."], "members": [{"member": "Mo((CH3)3CN)2(N(CH3)2)2", "note": "The precursor's carbon has no sink in the model's main runs, so any that stays shuts the face, and limits the growth by assumption. A lack of deposition by the precursor alone, or a window's upper end, is therefore no sign that it's stable. In the other limit, if its carbon can also become graphite with no barrier, which may be too easy, the precursor alone first goes on depositing at 550 °C in rev-vdW-DF2. Near or below the simulated amounts of CN* and O*, DFT's layers rebuild the face or react, so their saturation is unsure, and a real face may go on reacting.", "r²SCAN+rVV10": 0.0, "optB88-vdW": 0.0, "RPBE": 0.0}, {"member": "Mo((CH3)3CN)2Cl2", "note": "The precursor's carbon has no sink in the model's main runs, so any that stays shuts the face, and limits the growth by assumption. A lack of deposition by the precursor alone, or a window's upper end, is therefore no sign that it's stable. In the other limit, if its carbon can also become graphite with no barrier, which may be too easy, the precursor alone first goes on depositing at 625 °C in rev-vdW-DF2. Near or below the simulated amounts of O*, DFT's layers rebuild the face or react, so their saturation is unsure, and a real face may go on reacting.", "r²SCAN+rVV10": 0.0, "optB88-vdW": 0.0, "RPBE": 0.0}, {"member": "Mo(C6H6)(CO)3", "note": "With shared crowding, 0 K. The precursor's own deposition leaves 25 K of rev-vdW-DF2's window if its carbon can also become graphite with no barrier. The model keeps such atoms on top, for another dose to remove, so a real film may be less pure, or that solid. The precursor's carbon has no sink in the model's main runs, so any that stays shuts the face, and limits the growth by assumption. A lack of deposition by the precursor alone, or a window's upper end, is therefore no sign that it's stable. In the other limit, if its carbon can also become graphite with no barrier, which may be too easy, the precursor alone first goes on depositing at 225 °C in rev-vdW-DF2. Growth counts as self-limited at 600 to 650 °C in RPBE, though it's unlimited at a lower temperature. Only thresholds tell the two apart, so it may still rise in step with the dose. Such swings need the model's uniform layer, and may not be real. Near or below the simulated amounts of O*, DFT's layers rebuild the face or react, so their saturation is unsure, and a real face may go on reacting.", "optB88-vdW": 25.0}, {"member": "Mo(C6H6)2", "note": "With shared crowding, 0 K. The precursor's own deposition leaves 0 K of rev-vdW-DF2's window if its carbon can also become graphite with no barrier. At 375 °C rev-vdW-DF2 favours solid C after Mo(C6H6)2, by 0.42 eV an atom; and MoO2 after O2, by 1.53 eV an atom; and MoC after CH3OH, by 0.34 eV an atom. The model keeps such atoms on top, for another dose to remove, so a real film may be less pure, or that solid. That run has only the shared steps, and may crowd the precursor's own O, N or Si differently, so either result may be false. The precursor's carbon has no sink in the model's main runs, so any that stays shuts the face, and limits the growth by assumption. A lack of deposition by the precursor alone, or a window's upper end, is therefore no sign that it's stable. In the other limit, if its carbon can also become graphite with no barrier, which may be too easy, the precursor alone first goes on depositing at 150 °C in rev-vdW-DF2. Only thresholds tell the two apart, so it may still rise in step with the dose. Near or below the simulated amounts of O*, DFT's layers rebuild the face or react, so their saturation is unsure, and a real face may go on reacting.", "optB88-vdW": 0.0, "RPBE": 0.0}, {"member": "Mo(CH2CHCH2)4", "note": "As the precursor lands, a ligand already lets go of much of its hold on the metal, so its binding includes that, and its first barriers aren't those of the whole molecule. Whether a search finds such a form is partly chance, and can make similar precursors' binding differ by over 2 eV. The precursor's carbon has no sink in the model's main runs, so any that stays shuts the face, and limits the growth by assumption. A lack of deposition by the precursor alone, or a window's upper end, is therefore no sign that it's stable. In the other limit, if its carbon can also become graphite with no barrier, which may be too easy, the precursor alone first goes on depositing at 225 °C in rev-vdW-DF2. Near or below the simulated amounts of O*, DFT's layers rebuild the face or react, so their saturation is unsure, and a real face may go on reacting.", "r²SCAN+rVV10": 0.0, "optB88-vdW": 0.0, "RPBE": 150.0}, {"member": "Mo(CH2CHCH2)Cp(CO)2", "note": "With shared crowding, 0 K. The model keeps such atoms on top, for another dose to remove, so a real film may be less pure, or that solid. As the precursor lands, a ligand already lets go of much of its hold on the metal, so its binding includes that, and its first barriers aren't those of the whole molecule. Whether a search finds such a form is partly chance, and can make similar precursors' binding differ by over 2 eV. The precursor's carbon has no sink in the model's main runs, so any that stays shuts the face, and limits the growth by assumption. A lack of deposition by the precursor alone, or a window's upper end, is therefore no sign that it's stable. In the other limit, if its carbon can also become graphite with no barrier, which may be too easy, the precursor alone first goes on depositing at 525 °C in rev-vdW-DF2. Near or below the simulated amounts of O*, DFT's layers rebuild the face or react, so their saturation is unsure, and a real face may go on reacting.", "r²SCAN+rVV10": 0.0, "optB88-vdW": 125.0, "RPBE": 250.0}, {"member": "Mo(CH2CHCHCH2)3", "note": "With shared crowding, 0 K. The precursor's own deposition leaves 0 K of rev-vdW-DF2's window if its carbon can also become graphite with no barrier. The model keeps such atoms on top, for another dose to remove, so a real film may be less pure, or that solid. As the precursor lands, a ligand already lets go of much of its hold on the metal, so its binding includes that, and its first barriers aren't those of the whole molecule. Whether a search finds such a form is partly chance, and can make similar precursors' binding differ by over 2 eV. The precursor's carbon has no sink in the model's main runs, so any that stays shuts the face, and limits the growth by assumption. A lack of deposition by the precursor alone, or a window's upper end, is therefore no sign that it's stable. Near or below the simulated amounts of O*, DFT's layers rebuild the face or react, so their saturation is unsure, and a real face may go on reacting.", "r²SCAN+rVV10": 25.0, "optB88-vdW": 200.0, "RPBE": 275.0}, {"member": "Mo(CO)6", "note": "With shared crowding, 0 K. The model keeps such atoms on top, for another dose to remove, so a real film may be less pure, or that solid. The precursor's carbon has no sink in the model's main runs, so any that stays shuts the face, and limits the growth by assumption. A lack of deposition by the precursor alone, or a window's upper end, is therefore no sign that it's stable. Near or below the simulated amounts of O*, DFT's layers rebuild the face or react, so their saturation is unsure, and a real face may go on reacting.", "r²SCAN+rVV10": 0.0, "optB88-vdW": 0.0, "RPBE": 0.0}, {"member": "Mo(N(CH3)2)4", "note": "The precursor's carbon has no sink in the model's main runs, so any that stays shuts the face, and limits the growth by assumption. A lack of deposition by the precursor alone, or a window's upper end, is therefore no sign that it's stable. In the other limit, if its carbon can also become graphite with no barrier, which may be too easy, the precursor alone first goes on depositing at 525 °C in rev-vdW-DF2. Near or below the simulated amounts of CN* and O*, DFT's layers rebuild the face or react, so their saturation is unsure, and a real face may go on reacting.", "r²SCAN+rVV10": 0.0, "optB88-vdW": 0.0, "RPBE": 0.0}, {"member": "Mo(PF3)6", "note": "Near or below the simulated amounts of O*, DFT's layers rebuild the face or react, so their saturation is unsure, and a real face may go on reacting.", "r²SCAN+rVV10": 0.0, "optB88-vdW": 0.0, "RPBE": 0.0}, {"member": "Mo(PhEt)2", "note": "With shared crowding, 0 K. The precursor's own deposition leaves 25 K of rev-vdW-DF2's window if its carbon can also become graphite with no barrier. At 200 °C rev-vdW-DF2 favours solid MoC after Mo(PhEt)2, by 0.40 eV an atom; and MoO2 after O2, by 1.68 eV an atom; and MoC after CH3OH, by 0.32 eV an atom. The model keeps such atoms on top, for another dose to remove, so a real film may be less pure, or that solid. The precursor's carbon has no sink in the model's main runs, so any that stays shuts the face, and limits the growth by assumption. A lack of deposition by the precursor alone, or a window's upper end, is therefore no sign that it's stable. In the other limit, if its carbon can also become graphite with no barrier, which may be too easy, the precursor alone first goes on depositing at 200 °C in rev-vdW-DF2. Near or below the simulated amounts of O*, DFT's layers rebuild the face or react, so their saturation is unsure, and a real face may go on reacting.", "r²SCAN+rVV10": 0.0, "optB88-vdW": 75.0, "RPBE": 0.0}, {"member": "Mo(PhMe)2", "note": "With shared crowding, 0 K. The precursor's own deposition leaves 0 K of rev-vdW-DF2's window if its carbon can also become graphite with no barrier. The model keeps such atoms on top, for another dose to remove, so a real film may be less pure, or that solid. Its outcome depends on steps whose tops weren't found. The precursor's carbon has no sink in the model's main runs, so any that stays shuts the face, and limits the growth by assumption. A lack of deposition by the precursor alone, or a window's upper end, is therefore no sign that it's stable. Near or below the simulated amounts of O*, DFT's layers rebuild the face or react, so their saturation is unsure, and a real face may go on reacting.", "r²SCAN+rVV10": 0.0, "optB88-vdW": 75.0, "RPBE": 0.0}, {"member": "Mo(acac)3", "note": "As the precursor lands, a ligand already lets go of much of its hold on the metal, so its binding includes that, and its first barriers aren't those of the whole molecule. Whether a search finds such a form is partly chance, and can make similar precursors' binding differ by over 2 eV. The precursor's carbon has no sink in the model's main runs, so any that stays shuts the face, and limits the growth by assumption. A lack of deposition by the precursor alone, or a window's upper end, is therefore no sign that it's stable. In the other limit, if its carbon can also become graphite with no barrier, which may be too easy, the precursor alone first goes on depositing at 625 °C in rev-vdW-DF2. Near or below the simulated amounts of O*, DFT's layers rebuild the face or react, so their saturation is unsure, and a real face may go on reacting.", "r²SCAN+rVV10": 0.0, "optB88-vdW": 0.0, "RPBE": 175.0}, {"member": "MoBr4", "note": "Up to 400 °C the film is etched as MoOBr3 in only some functionals (375 to 400 °C in RPBE), so that may be their error. Near or below the simulated amounts of O*, DFT's layers rebuild the face or react, so their saturation is unsure, and a real face may go on reacting.", "r²SCAN+rVV10": 0.0, "optB88-vdW": 0.0, "RPBE": 0.0}, {"member": "MoCl4", "note": "Near or below the simulated amounts of O*, DFT's layers rebuild the face or react, so their saturation is unsure, and a real face may go on reacting.", "r²SCAN+rVV10": 0.0, "optB88-vdW": 0.0, "RPBE": 0.0}, {"member": "MoCl5", "note": "MoCl4 leaves as fast as its vapour pressure in the model allows at 50 °C in optB88-vdW. That rate is an upper bound, and the pressure can be several powers of ten off, so any etching, onset or end of growth there is unsure. Near or below the simulated amounts of O*, DFT's layers rebuild the face or react, so their saturation is unsure, and a real face may go on reacting.", "r²SCAN+rVV10": 0.0, "optB88-vdW": 0.0, "RPBE": 0.0}, {"member": "MoCp(CO)2(NO)", "note": "With shared crowding, 0 K. At 375 °C rev-vdW-DF2 favours solid C after MoCp(CO)2(NO), by 1.08 eV an atom; and MoO2 after O2, by 1.53 eV an atom; and MoC after CH3OH, by 0.33 eV an atom. The model keeps such atoms on top, for another dose to remove, so a real film may be less pure, or that solid. The precursor's carbon has no sink in the model's main runs, so any that stays shuts the face, and limits the growth by assumption. A lack of deposition by the precursor alone, or a window's upper end, is therefore no sign that it's stable. In the other limit, if its carbon can also become graphite with no barrier, which may be too easy, the precursor alone first goes on depositing at 575 °C in rev-vdW-DF2. At 325 °C in RPBE the cycles don't settle, but swing, and their mean is given. Such swings need the model's uniform layer, and may not be real. Near or below the simulated amounts of O*, DFT's layers rebuild the face or react, so their saturation is unsure, and a real face may go on reacting.", "r²SCAN+rVV10": 0.0, "optB88-vdW": 0.0, "RPBE": 100.0}, {"member": "MoCp2Cl2", "note": "As the precursor lands, a ligand already lets go of much of its hold on the metal, so its binding includes that, and its first barriers aren't those of the whole molecule. Whether a search finds such a form is partly chance, and can make similar precursors' binding differ by over 2 eV. The precursor's carbon has no sink in the model's main runs, so any that stays shuts the face, and limits the growth by assumption. A lack of deposition by the precursor alone, or a window's upper end, is therefore no sign that it's stable. In the other limit, if its carbon can also become graphite with no barrier, which may be too easy, the precursor alone first goes on depositing at 400 °C in rev-vdW-DF2. Near or below the simulated amounts of O*, DFT's layers rebuild the face or react, so their saturation is unsure, and a real face may go on reacting.", "r²SCAN+rVV10": 0.0, "optB88-vdW": 0.0, "RPBE": 0.0}, {"member": "MoH2(EtCp)2", "note": "With shared crowding, 0 K. The precursor's own deposition leaves 25 K of rev-vdW-DF2's window if its carbon can also become graphite with no barrier. The model keeps such atoms on top, for another dose to remove, so a real film may be less pure, or that solid. At 225 °C in RPBE the deposit rises in step with the precursor's dose, though the precursor alone deposits almost nothing. That run has only the shared steps, and may crowd the precursor's own O, N or Si differently, so either result may be false. As the precursor lands, a ligand already lets go of much of its hold on the metal, so its binding includes that, and its first barriers aren't those of the whole molecule. Whether a search finds such a form is partly chance, and can make similar precursors' binding differ by over 2 eV. The precursor's carbon has no sink in the model's main runs, so any that stays shuts the face, and limits the growth by assumption. A lack of deposition by the precursor alone, or a window's upper end, is therefore no sign that it's stable. In the other limit, if its carbon can also become graphite with no barrier, which may be too easy, the precursor alone first goes on depositing at 200 °C in rev-vdW-DF2. Such swings need the model's uniform layer, and may not be real. Near or below the simulated amounts of O*, DFT's layers rebuild the face or react, so their saturation is unsure, and a real face may go on reacting.", "optB88-vdW": 200.0, "RPBE": 25.0}, {"member": "MoH2Cp2", "note": "With shared crowding, 0 K. The precursor's own deposition leaves 25 K of rev-vdW-DF2's window if its carbon can also become graphite with no barrier. The model keeps such atoms on top, for another dose to remove, so a real film may be less pure, or that solid. As the precursor lands, a ligand already lets go of much of its hold on the metal, so its binding includes that, and its first barriers aren't those of the whole molecule. Whether a search finds such a form is partly chance, and can make similar precursors' binding differ by over 2 eV. The precursor's carbon has no sink in the model's main runs, so any that stays shuts the face, and limits the growth by assumption. A lack of deposition by the precursor alone, or a window's upper end, is therefore no sign that it's stable. In the other limit, if its carbon can also become graphite with no barrier, which may be too easy, the precursor alone first goes on depositing at 75 °C in rev-vdW-DF2. At 75 °C in rev-vdW-DF2, where no growth is given, Mo starts to deposit within 200 more cycles, though perhaps not as the pure film. A functional was run so long at one temperature at most, so growth may start late at others too. Such swings need the model's uniform layer, and may not be real. Near or below the simulated amounts of O*, DFT's layers rebuild the face or react, so their saturation is unsure, and a real face may go on reacting.", "r²SCAN+rVV10": 0.0, "optB88-vdW": 125.0, "RPBE": 300.0}, {"member": "MoHCp(CO)3", "note": "With shared crowding, 0 K. The model keeps such atoms on top, for another dose to remove, so a real film may be less pure, or that solid. The precursor's carbon has no sink in the model's main runs, so any that stays shuts the face, and limits the growth by assumption. A lack of deposition by the precursor alone, or a window's upper end, is therefore no sign that it's stable. Near or below the simulated amounts of O*, DFT's layers rebuild the face or react, so their saturation is unsure, and a real face may go on reacting.", "r²SCAN+rVV10": 100.0, "optB88-vdW": 125.0, "RPBE": 200.0}, {"member": "MoI4", "note": "MoI3 leaves as fast as its vapour pressure in the model allows at 400 to 425 °C in rev-vdW-DF2; 425 to 525 °C in r²SCAN+rVV10; 425 to 450 °C in optB88-vdW. That rate is an upper bound, and the pressure can be several powers of ten off, so any etching, onset or end of growth there is unsure. In rev-vdW-DF2 MoI4's dose is over 10,000 times its vapour pressure at 50 to 75 °C, so it would probably just condense there. The model doesn't let it, so any growth there may be false. Near or below the simulated amounts of O*, DFT's layers rebuild the face or react, so their saturation is unsure, and a real face may go on reacting.", "r²SCAN+rVV10": 0.0, "optB88-vdW": 0.0, "RPBE": 0.0}, {"member": "MoO2(acac)2", "note": "The precursor's carbon has no sink in the model's main runs, so any that stays shuts the face, and limits the growth by assumption. A lack of deposition by the precursor alone, or a window's upper end, is therefore no sign that it's stable. In the other limit, if its carbon can also become graphite with no barrier, which may be too easy, the precursor alone first goes on depositing at 625 °C in rev-vdW-DF2. Near or below the simulated amounts of O*, DFT's layers rebuild the face or react, so their saturation is unsure, and a real face may go on reacting.", "r²SCAN+rVV10": 0.0, "optB88-vdW": 0.0, "RPBE": 0.0}, {"member": "MoO2Br2", "note": "Near or below the simulated amounts of O*, DFT's layers rebuild the face or react, so their saturation is unsure, and a real face may go on reacting.", "r²SCAN+rVV10": 0.0, "optB88-vdW": 0.0, "RPBE": 0.0}, {"member": "MoO2Cl2", "note": "Near or below the simulated amounts of O*, DFT's layers rebuild the face or react, so their saturation is unsure, and a real face may go on reacting.", "r²SCAN+rVV10": 0.0, "optB88-vdW": 0.0, "RPBE": 0.0}, {"member": "MoO2I2", "note": "In rev-vdW-DF2 MoO2I2's dose is over 10,000 times its vapour pressure at 50 to 75 °C, so it would probably just condense there. The model doesn't let it, so any growth there may be false. Near or below the simulated amounts of O*, DFT's layers rebuild the face or react, so their saturation is unsure, and a real face may go on reacting.", "r²SCAN+rVV10": 0.0, "optB88-vdW": 0.0, "RPBE": 0.0}, {"member": "MoOCl3", "note": "MoCl3 or MoCl4 or MoOCl2 leaves as fast as its vapour pressure in the model allows at 50 to 150 and 350 to 375 °C in optB88-vdW. That rate is an upper bound, and the pressure can be several powers of ten off, so any etching, onset or end of growth there is unsure. Near or below the simulated amounts of O*, DFT's layers rebuild the face or react, so their saturation is unsure, and a real face may go on reacting.", "r²SCAN+rVV10": 0.0, "optB88-vdW": 0.0, "RPBE": 0.0}, {"member": "MoOCl4", "note": "Near or below the simulated amounts of O*, DFT's layers rebuild the face or react, so their saturation is unsure, and a real face may go on reacting.", "r²SCAN+rVV10": 0.0, "optB88-vdW": 0.0, "RPBE": 0.0}]}]}